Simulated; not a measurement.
{"series": "Thermal ALD on Mo(110) with NH3 and then H2", "what_changes": "the metal's precursor", "about": "These values are gathered from the members' own records, and the series may have further members that aren't given here. A pair of members is compared in the methods that have both. The methods disagree on it if two put it in opposite orders, each by more than any stated margin, and it's otherwise too close to tell if one is within that margin. Signs are counted likewise. A percentage is null where the mean size is within the margin. Agreement between methods doesn't show that they're right.", "quantities": [{"quantity": "the lowest temperature at which the film grows, limited or not, in K", "methods_and_checks": ["Our own mean-field simulations of thermal ALD on one face of the film, every 25 °C from 50 to 650 °C, with rate constants from plane-wave DFT: rev-vdW-DF2's structures and vibrations, and each functional's single points. Doses are 10 Pa of the precursor for 2 s and 100 Pa of each co-reactant for 10 s. optB88-vdW is close kin to rev-vdW-DF2, and RPBE has no dispersion, which can give a molecule a false barrier to landing. The model has only the film's own surface and buries free carbon only where a quantity says so, so it can miss the decomposition that ends a real window. It assumes that by-products never return, so that an uphill cycle can run, that a dose of Si or B limits itself, and that just one layer of a compound film can react in a cycle, and mixes freely. It also assumes that H and a co-reactant's own species don't crowd the precursor's, though in DFT's layers they do. Many windows rest on that, so a note gives rev-vdW-DF2's value with shared crowding where it differs. Each cycle has its own list of steps, whose choice can change a carbon-bearing precursor's growth hundreds of times, and decide whether there is any. A full layer can jam, since a step's products need their whole size in it, which can give a false lack of growth. Growth can be very sensitive to those sizes: making one residue 7% smaller cut one cycle's a hundredfold, and giving fragments that differ only in H their own sizes, in place of one, moved some onsets by over 200 K, in several functionals alike. Growth counts as the film's where it's near its composition, the precursor doesn't go on depositing with its residues, and no one foreign solid stays favoured, with over one atom a nm² of its foreign elements on the face, through all the doses (in unlimited growth, the precursor's) of the last cycle, or of most of the last ones where they swing. One usually is after some dose, so a real film may be impure. Growth doesn't count as self-limited where a longer dose of the precursor, or of a co-reactant with Al or Zn, was found to raise the deposit steeply, to several layers. All four functionals put every checked deposition from a halide, a carbonyl or RuO4 too far uphill, by about half of its enthalpy's mean size, so a lack of growth, or etching, may be false even where they agree. This model missed our pass mark against published processes (70% of each outcome right, and temperatures within 50 K, better than guessing their median and 75% in order). So did an earlier version, whose cases guided its changes. It ran at its own doses, on flat faces, and is fitted to no case, but wasn't built blind to any. Growth counted, self-limited or not, at any temperature that the paper tried, unless one foreign solid stayed favoured. The figures are rev-vdW-DF2's. Its new cases are too few for a pass. Of 6 processes that grew the metal, it grew it in 3, but all of those are just old cases with one more dose. In 6 that grew an oxide or a nitride, it grew no metal, but nothing else either. For 7 precursors, its temperatures of decomposition were a mean 219 K from the published ones (42% of the absolute temperature; +162 K with its sign), or 120 K (23%; +40 K) if their carbon can become graphite, against 85 K for guessing their median. Many of the published ones are only upper bounds, and one is disputed. On the old cases, which are no test of the changes, it grew the metal in 19 of the 24 that did (RPBE in 4, and rev-vdW-DF2 in 2 if every adsorbate crowds every other), and wrongly in 3 of the 11 that didn't. It was off by 78 K (16%; +58 K) in 18 lowest reported temperatures of growth, against 47 K for guessing, and by 267 K (50%; +255 K) in 8 of decomposition, or 126 K (24%; +37 K) with graphite, against 86 K. Temperatures outside 50 to 650 °C count as those ends, and without graphite 9 of the 15 precursors didn't decompose below 650 °C. Most of the processes that grew the metal burn the ligands of Ru, Rh or Ir, and none confirms the model's growth from a chloride, or of a silicide or an aluminide. The model also missed our pass mark on published processes for Co, Cu, Ni, Pt, W and four nitrides, with no silicide or aluminide among them. They were listed beforehand, but the model was then changed after runs on closely related cycles, and a few weren't calculated. In rev-vdW-DF2 it grew the metal in 13 of 15 that did (7 if every adsorbate crowds every other, and 4 in RPBE), though two of those were only a Cu precursor's own decomposition. The count stayed at 13 until more of nitrogen's steps were added, which made it 14, but that came after these results had been seen, so the gain is no test. It grew the metal in just 2 of 12 more that had been set aside as poorer tests. It grew a conducting nitride in 2 of 10 that did, and only from 450 °C. Of 28 that gave an oxide, another nitride or nothing, it wrongly grew the conductor in 11 (4 with that crowding), and nothing in 14. With O₂ or O₃ as the only co-reactant, all 12 processes of Co, Cu, Ni and W really gave oxides, but it gave the metal in 7. It was off by a mean 122 K (23% of the absolute temperature; +89 K with its sign) in 11 lowest reported temperatures of growth, most of all on the nitrides, against 79 K for guessing their median. In 11 temperatures of decomposition, many only bounds and none on Cu or Ni, it was off by 264 K (51%; +264 K), or 135 K (26%; +84 K) with graphite, against 66 K. Those figures count as 650 °C the 2 that didn't grow below that, and the 7 that didn't decompose (1 with graphite)."], "members": [{"member": "Mo((CH3)3CN)2(N(CH3)2)2", "note": "None up to 923 K in rev-vdW-DF2, r²SCAN+rVV10, optB88-vdW and RPBE. The precursor's carbon has no sink in the model's main runs, so any that stays shuts the face, and limits the growth by assumption. A lack of deposition by the precursor alone, or a window's upper end, is therefore no sign that it's stable. In the other limit, if its carbon can also become graphite with no barrier, which may be too easy, the precursor alone first goes on depositing at 550 °C in rev-vdW-DF2. Only bare C atoms and chains become graphite, so any other fragments can jam the face, and delay that by over 100 K. Near or below the simulated amounts of CN*, DFT's layers rebuild the face or react, so their saturation is unsure, and a real face may go on reacting."}, {"member": "Mo((CH3)3CN)2Cl2", "note": "None up to 923 K in rev-vdW-DF2, r²SCAN+rVV10, optB88-vdW and RPBE. The cycles already deposit from 748 K in rev-vdW-DF2 (solid MoC), 723 K in r²SCAN+rVV10 (solid MoC) and 698 K in optB88-vdW (solid C), and only the favouring of that solid keeps this from counting. How much of it would form wasn't calculated. The precursor's carbon has no sink in the model's main runs, so any that stays shuts the face, and limits the growth by assumption. A lack of deposition by the precursor alone, or a window's upper end, is therefore no sign that it's stable. In the other limit, if its carbon can also become graphite with no barrier, which may be too easy, the precursor alone first goes on depositing at 625 °C in rev-vdW-DF2. Only bare C atoms and chains become graphite, so any other fragments can jam the face, and delay that by over 100 K."}, {"member": "Mo(C6H6)(CO)3", "note": "None up to 923 K in rev-vdW-DF2, r²SCAN+rVV10, optB88-vdW and RPBE. In optB88-vdW it may lie at a temperature above 673 K whose equations couldn't be integrated. How much of it would form wasn't calculated. The precursor's carbon has no sink in the model's main runs, so any that stays shuts the face, and limits the growth by assumption. A lack of deposition by the precursor alone, or a window's upper end, is therefore no sign that it's stable. In the other limit, if its carbon can also become graphite with no barrier, which may be too easy, the precursor alone first goes on depositing at 225 °C in rev-vdW-DF2. Only bare C atoms and chains become graphite, so any other fragments can jam the face, and delay that by over 100 K. Growth counts as self-limited at 650 °C in optB88-vdW; 175 to 650 °C in RPBE, though it's unlimited at a lower temperature. Only thresholds tell the two apart, so it may still rise in step with the dose."}, {"member": "Mo(C6H6)2", "note": "None up to 923 K in rev-vdW-DF2, r²SCAN+rVV10 and optB88-vdW. Perhaps lower in RPBE. How much of it would form wasn't calculated. The precursor's carbon has no sink in the model's main runs, so any that stays shuts the face, and limits the growth by assumption. A lack of deposition by the precursor alone, or a window's upper end, is therefore no sign that it's stable. In the other limit, if its carbon can also become graphite with no barrier, which may be too easy, the precursor alone first goes on depositing at 150 °C in rev-vdW-DF2. Only bare C atoms and chains become graphite, so any other fragments can jam the face, and delay that by over 100 K. Growth counts as self-limited at 350 to 650 °C in optB88-vdW; 125 to 200, 350 to 475 and 550 to 650 °C in RPBE, though it's unlimited at a lower temperature. Only thresholds tell the two apart, so it may still rise in step with the dose. Near or below the simulated amounts of CN*, DFT's layers rebuild the face or react, so their saturation is unsure, and a real face may go on reacting."}, {"member": "Mo(CH2CHCH2)4", "note": "None up to 923 K in rev-vdW-DF2, r²SCAN+rVV10, optB88-vdW and RPBE. The cycles already deposit from 923 K in rev-vdW-DF2 (solid MoC), 898 K in optB88-vdW (solid MoC) and 823 K in RPBE (solid Mo2C), and only the favouring of that solid keeps this from counting. How much of it would form wasn't calculated. As the precursor lands, a ligand already lets go of much of its hold on the metal, so its binding includes that, and its first barriers aren't those of the whole molecule. Whether a search finds such a form is partly chance, and can make similar precursors' binding differ by over 2 eV. The precursor's carbon has no sink in the model's main runs, so any that stays shuts the face, and limits the growth by assumption. A lack of deposition by the precursor alone, or a window's upper end, is therefore no sign that it's stable. In the other limit, if its carbon can also become graphite with no barrier, which may be too easy, the precursor alone first goes on depositing at 225 °C in rev-vdW-DF2. Only bare C atoms and chains become graphite, so any other fragments can jam the face, and delay that by over 100 K."}, {"member": "Mo(CH2CHCH2)Cp(CO)2", "note": "None up to 923 K in rev-vdW-DF2, r²SCAN+rVV10, optB88-vdW and RPBE. The cycles already deposit from 898 K in rev-vdW-DF2 (solid MoC), 698 K in r²SCAN+rVV10 (solid MoC), 823 K in optB88-vdW (solid C) and 773 K in RPBE (solid Mo2C), and only the favouring of that solid keeps this from counting. How much of it would form wasn't calculated. As the precursor lands, a ligand already lets go of much of its hold on the metal, so its binding includes that, and its first barriers aren't those of the whole molecule. Whether a search finds such a form is partly chance, and can make similar precursors' binding differ by over 2 eV. The precursor's carbon has no sink in the model's main runs, so any that stays shuts the face, and limits the growth by assumption. A lack of deposition by the precursor alone, or a window's upper end, is therefore no sign that it's stable. In the other limit, if its carbon can also become graphite with no barrier, which may be too easy, the precursor alone first goes on depositing at 525 °C in rev-vdW-DF2. Only bare C atoms and chains become graphite, so any other fragments can jam the face, and delay that by over 100 K."}, {"member": "Mo(CH2CHCHCH2)3", "note": "None up to 923 K in rev-vdW-DF2, r²SCAN+rVV10, optB88-vdW and RPBE. The cycles already deposit from 898 K in rev-vdW-DF2 (solid MoC), 773 K in optB88-vdW (solid C) and 748 K in RPBE (solid Mo2C), and only the favouring of that solid keeps this from counting. How much of it would form wasn't calculated. As the precursor lands, a ligand already lets go of much of its hold on the metal, so its binding includes that, and its first barriers aren't those of the whole molecule. Whether a search finds such a form is partly chance, and can make similar precursors' binding differ by over 2 eV. The precursor's carbon has no sink in the model's main runs, so any that stays shuts the face, and limits the growth by assumption. A lack of deposition by the precursor alone, or a window's upper end, is therefore no sign that it's stable. In the other limit, if its carbon can also become graphite with no barrier, which may be too easy, the precursor alone first goes on depositing at 125 °C in rev-vdW-DF2. Only bare C atoms and chains become graphite, so any other fragments can jam the face, and delay that by over 100 K."}, {"member": "Mo(CO)6", "note": "With shared crowding, none. How much of it would form wasn't calculated. The precursor's carbon has no sink in the model's main runs, so any that stays shuts the face, and limits the growth by assumption. A lack of deposition by the precursor alone, or a window's upper end, is therefore no sign that it's stable. In the other limit, if its carbon can also become graphite with no barrier, which may be too easy, the precursor alone first goes on depositing at 125 °C in rev-vdW-DF2. Only bare C atoms and chains become graphite, so any other fragments can jam the face, and delay that by over 100 K. Near or below the simulated amounts of O*, DFT's layers rebuild the face or react, so their saturation is unsure, and a real face may go on reacting.", "rev-vdW-DF2": 723.0, "r²SCAN+rVV10": 748.0, "optB88-vdW": 723.0, "RPBE": 648.0}, {"member": "Mo(N(CH3)2)4", "note": "None up to 923 K in rev-vdW-DF2, r²SCAN+rVV10, optB88-vdW and RPBE. The cycles already deposit from 923 K in optB88-vdW (solid MoC), and only the favouring of that solid keeps this from counting. How much of it would form wasn't calculated. The precursor's carbon has no sink in the model's main runs, so any that stays shuts the face, and limits the growth by assumption. A lack of deposition by the precursor alone, or a window's upper end, is therefore no sign that it's stable. In the other limit, if its carbon can also become graphite with no barrier, which may be too easy, the precursor alone first goes on depositing at 525 °C in rev-vdW-DF2. Only bare C atoms and chains become graphite, so any other fragments can jam the face, and delay that by over 100 K. Near or below the simulated amounts of CN*, DFT's layers rebuild the face or react, so their saturation is unsure, and a real face may go on reacting."}, {"member": "Mo(PF3)6", "note": "None up to 923 K in rev-vdW-DF2, r²SCAN+rVV10, optB88-vdW and RPBE."}, {"member": "Mo(PhEt)2", "note": "None up to 923 K in rev-vdW-DF2, r²SCAN+rVV10, optB88-vdW and RPBE. The cycles already deposit from 873 K in rev-vdW-DF2 (solid MoC) and 873 K in optB88-vdW (solid MoC), and only the favouring of that solid keeps this from counting. How much of it would form wasn't calculated. The precursor's carbon has no sink in the model's main runs, so any that stays shuts the face, and limits the growth by assumption. A lack of deposition by the precursor alone, or a window's upper end, is therefore no sign that it's stable. In the other limit, if its carbon can also become graphite with no barrier, which may be too easy, the precursor alone first goes on depositing at 200 °C in rev-vdW-DF2. Only bare C atoms and chains become graphite, so any other fragments can jam the face, and delay that by over 100 K. Near or below the simulated amounts of CN*, DFT's layers rebuild the face or react, so their saturation is unsure, and a real face may go on reacting."}, {"member": "Mo(PhMe)2", "note": "None up to 923 K in rev-vdW-DF2, r²SCAN+rVV10, optB88-vdW and RPBE. The cycles already deposit from 873 K in optB88-vdW (solid MoC), and only the favouring of that solid keeps this from counting. How much of it would form wasn't calculated. The precursor's carbon has no sink in the model's main runs, so any that stays shuts the face, and limits the growth by assumption. A lack of deposition by the precursor alone, or a window's upper end, is therefore no sign that it's stable. In the other limit, if its carbon can also become graphite with no barrier, which may be too easy, the precursor alone first goes on depositing at 100 °C in rev-vdW-DF2. Only bare C atoms and chains become graphite, so any other fragments can jam the face, and delay that by over 100 K. Near or below the simulated amounts of CN*, DFT's layers rebuild the face or react, so their saturation is unsure, and a real face may go on reacting."}, {"member": "Mo(acac)3", "note": "None up to 923 K in rev-vdW-DF2, r²SCAN+rVV10, optB88-vdW and RPBE. The cycles already deposit from 923 K in optB88-vdW (solid MoC), and only the favouring of that solid keeps this from counting. How much of it would form wasn't calculated. As the precursor lands, a ligand already lets go of much of its hold on the metal, so its binding includes that, and its first barriers aren't those of the whole molecule. Whether a search finds such a form is partly chance, and can make similar precursors' binding differ by over 2 eV. The precursor's carbon has no sink in the model's main runs, so any that stays shuts the face, and limits the growth by assumption. A lack of deposition by the precursor alone, or a window's upper end, is therefore no sign that it's stable. In the other limit, if its carbon can also become graphite with no barrier, which may be too easy, the precursor alone first goes on depositing at 625 °C in rev-vdW-DF2. Only bare C atoms and chains become graphite, so any other fragments can jam the face, and delay that by over 100 K. Near or below the simulated amounts of O*, DFT's layers rebuild the face or react, so their saturation is unsure, and a real face may go on reacting."}, {"member": "MoBr4", "note": "None up to 923 K in RPBE. With shared crowding, 798 K. The cycles already deposit from 748 K in optB88-vdW (solid MoBr2), and only the favouring of that solid keeps this from counting. How much of it would form wasn't calculated. Up to 400 °C the film is etched as MoBr3 in only some functionals (375 to 400 °C in RPBE), so that may be their error. At 375 °C that gas's vapour pressure is about 1e-4 Pa in rev-vdW-DF2, 1e-6 Pa in r²SCAN+rVV10, 1e-5 Pa in optB88-vdW and 1e7 Pa in RPBE.", "rev-vdW-DF2": 723.0, "r²SCAN+rVV10": 823.0, "optB88-vdW": 773.0}, {"member": "MoCl4", "note": "The cycles already deposit from 648 K in rev-vdW-DF2 (solid MoN), 698 K in r²SCAN+rVV10 (solid MoN) and 648 K in optB88-vdW (solid MoN), and only the favouring of that solid keeps this from counting. How much of it would form wasn't calculated. MoCl3 leaves as fast as its vapour pressure in the model allows at 350 to 400 °C in r²SCAN+rVV10; 375 °C in optB88-vdW. That rate is an upper bound, and the pressure can be several powers of ten off, so any etching, onset or end of growth there is unsure. Up to 400 °C the film is etched as MoCl3 in only some functionals (400 °C in RPBE), so that may be their error. At 400 °C that gas's vapour pressure is about 1e-3 Pa in rev-vdW-DF2, 1e-4 Pa in r²SCAN+rVV10, 1e-4 Pa in optB88-vdW and 1e8 Pa in RPBE.", "rev-vdW-DF2": 723.0, "r²SCAN+rVV10": 748.0, "optB88-vdW": 723.0}, {"member": "MoCl5", "note": "With shared crowding, 773 K. The cycles already deposit from 698 K in rev-vdW-DF2 (solid Mo2N) and 698 K in optB88-vdW (solid Mo2N), and only the favouring of that solid keeps this from counting. How much of it would form wasn't calculated. MoCl4 leaves as fast as its vapour pressure in the model allows at 50 °C in optB88-vdW. That rate is an upper bound, and the pressure can be several powers of ten off, so any etching, onset or end of growth there is unsure.", "rev-vdW-DF2": 723.0, "r²SCAN+rVV10": 773.0, "optB88-vdW": 723.0}, {"member": "MoCp(CO)2(NO)", "note": "None up to 923 K in rev-vdW-DF2, r²SCAN+rVV10 and optB88-vdW. The cycles already deposit from 673 K in rev-vdW-DF2 (solid MoC), 748 K in r²SCAN+rVV10 (solid MoC) and 673 K in optB88-vdW (solid C), and only the favouring of that solid keeps this from counting. How much of it would form wasn't calculated. The precursor's carbon has no sink in the model's main runs, so any that stays shuts the face, and limits the growth by assumption. A lack of deposition by the precursor alone, or a window's upper end, is therefore no sign that it's stable. In the other limit, if its carbon can also become graphite with no barrier, which may be too easy, the precursor alone first goes on depositing at 575 °C in rev-vdW-DF2. Only bare C atoms and chains become graphite, so any other fragments can jam the face, and delay that by over 100 K. Near or below the simulated amounts of O*, DFT's layers rebuild the face or react, so their saturation is unsure, and a real face may go on reacting.", "RPBE": 698.0}, {"member": "MoCp2Cl2", "note": "None up to 923 K in rev-vdW-DF2, r²SCAN+rVV10, optB88-vdW and RPBE. The cycles already deposit from 848 K in optB88-vdW (solid MoC) and 823 K in RPBE (solid Mo2C), and only the favouring of that solid keeps this from counting. How much of it would form wasn't calculated. As the precursor lands, a ligand already lets go of much of its hold on the metal, so its binding includes that, and its first barriers aren't those of the whole molecule. Whether a search finds such a form is partly chance, and can make similar precursors' binding differ by over 2 eV. The precursor's carbon has no sink in the model's main runs, so any that stays shuts the face, and limits the growth by assumption. A lack of deposition by the precursor alone, or a window's upper end, is therefore no sign that it's stable. In the other limit, if its carbon can also become graphite with no barrier, which may be too easy, the precursor alone first goes on depositing at 400 °C in rev-vdW-DF2. Only bare C atoms and chains become graphite, so any other fragments can jam the face, and delay that by over 100 K."}, {"member": "MoF5", "note": "With shared crowding, 548 K. The cycles already deposit from 523 K in rev-vdW-DF2 (solid MoN), 448 K in r²SCAN+rVV10 (solid MoN) and 423 K in optB88-vdW (solid MoN), and only the favouring of that solid keeps this from counting. How much of it would form wasn't calculated. MoF4 leaves as fast as its vapour pressure in the model allows at 100 °C in rev-vdW-DF2; 175 to 225 °C in r²SCAN+rVV10; 150 to 175 °C in optB88-vdW. That rate is an upper bound, and the pressure can be several powers of ten off, so any etching, onset or end of growth there is unsure. Growth counts as self-limited at 300 to 650 °C in r²SCAN+rVV10; 275 to 650 °C in optB88-vdW, though it's unlimited at a lower temperature. Only thresholds tell the two apart, so it may still rise in step with the dose. ", "rev-vdW-DF2": 723.0, "r²SCAN+rVV10": 748.0, "optB88-vdW": 723.0, "RPBE": 523.0}, {"member": "MoF6", "note": "With shared crowding, 548 K. How much of it would form wasn't calculated.", "rev-vdW-DF2": 723.0, "r²SCAN+rVV10": 748.0, "optB88-vdW": 723.0, "RPBE": 498.0}, {"member": "MoH2(EtCp)2", "note": "None up to 923 K in rev-vdW-DF2, r²SCAN+rVV10, optB88-vdW and RPBE. The cycles already deposit from 898 K in optB88-vdW (solid MoC) and 373 K in RPBE (solid Mo2C), and only the favouring of that solid keeps this from counting. How much of it would form wasn't calculated. As the precursor lands, a ligand already lets go of much of its hold on the metal, so its binding includes that, and its first barriers aren't those of the whole molecule. Whether a search finds such a form is partly chance, and can make similar precursors' binding differ by over 2 eV. The precursor's carbon has no sink in the model's main runs, so any that stays shuts the face, and limits the growth by assumption. A lack of deposition by the precursor alone, or a window's upper end, is therefore no sign that it's stable. In the other limit, if its carbon can also become graphite with no barrier, which may be too easy, the precursor alone first goes on depositing at 200 °C in rev-vdW-DF2. Only bare C atoms and chains become graphite, so any other fragments can jam the face, and delay that by over 100 K. Growth counts as self-limited at 150 to 250 and 375 to 650 °C in RPBE, though it's unlimited at a lower temperature. Only thresholds tell the two apart, so it may still rise in step with the dose. "}, {"member": "MoH2Cp2", "note": "None up to 923 K in rev-vdW-DF2, r²SCAN+rVV10, optB88-vdW and RPBE. The cycles already deposit from 898 K in rev-vdW-DF2 (solid MoC), 823 K in optB88-vdW (solid C) and 748 K in RPBE (solid Mo2C), and only the favouring of that solid keeps this from counting. How much of it would form wasn't calculated. As the precursor lands, a ligand already lets go of much of its hold on the metal, so its binding includes that, and its first barriers aren't those of the whole molecule. Whether a search finds such a form is partly chance, and can make similar precursors' binding differ by over 2 eV. The precursor's carbon has no sink in the model's main runs, so any that stays shuts the face, and limits the growth by assumption. A lack of deposition by the precursor alone, or a window's upper end, is therefore no sign that it's stable. In the other limit, if its carbon can also become graphite with no barrier, which may be too easy, the precursor alone first goes on depositing at 75 °C in rev-vdW-DF2. Only bare C atoms and chains become graphite, so any other fragments can jam the face, and delay that by over 100 K."}, {"member": "MoHCp(CO)3", "note": "None up to 923 K in rev-vdW-DF2, r²SCAN+rVV10, optB88-vdW and RPBE. How much of it would form wasn't calculated. The precursor's carbon has no sink in the model's main runs, so any that stays shuts the face, and limits the growth by assumption. A lack of deposition by the precursor alone, or a window's upper end, is therefore no sign that it's stable. In the other limit, if its carbon can also become graphite with no barrier, which may be too easy, the precursor alone first goes on depositing at 250 °C in rev-vdW-DF2. Only bare C atoms and chains become graphite, so any other fragments can jam the face, and delay that by over 100 K."}, {"member": "MoI4", "note": "With shared crowding, 823 K. How much of it would form wasn't calculated. MoI3 leaves as fast as its vapour pressure in the model allows at 400 to 425 °C in rev-vdW-DF2; 425 to 525 °C in r²SCAN+rVV10; 425 to 450 °C in optB88-vdW. That rate is an upper bound, and the pressure can be several powers of ten off, so any etching, onset or end of growth there is unsure. In rev-vdW-DF2 MoI4's dose is over 10,000 times its vapour pressure at 50 to 75 °C, so it would probably just condense there. The model doesn't let it, so any growth there may be false.", "rev-vdW-DF2": 723.0, "r²SCAN+rVV10": 748.0, "optB88-vdW": 723.0, "RPBE": 448.0}, {"member": "MoO2(acac)2", "note": "None up to 923 K in rev-vdW-DF2, r²SCAN+rVV10, optB88-vdW and RPBE. The cycles already deposit from 873 K in rev-vdW-DF2 (solid MoC), 798 K in r²SCAN+rVV10 (solid MoC) and 748 K in optB88-vdW (solid MoC), and only the favouring of that solid keeps this from counting. How much of it would form wasn't calculated. The precursor's carbon has no sink in the model's main runs, so any that stays shuts the face, and limits the growth by assumption. A lack of deposition by the precursor alone, or a window's upper end, is therefore no sign that it's stable. In the other limit, if its carbon can also become graphite with no barrier, which may be too easy, the precursor alone first goes on depositing at 625 °C in rev-vdW-DF2. Only bare C atoms and chains become graphite, so any other fragments can jam the face, and delay that by over 100 K. Near or below the simulated amounts of O*, DFT's layers rebuild the face or react, so their saturation is unsure, and a real face may go on reacting."}, {"member": "MoO2Br2", "note": "None up to 923 K in rev-vdW-DF2, r²SCAN+rVV10, optB88-vdW and RPBE. Near or below the simulated amounts of O*, DFT's layers rebuild the face or react, so their saturation is unsure, and a real face may go on reacting."}, {"member": "MoO2Cl2", "note": "None up to 923 K in rev-vdW-DF2, r²SCAN+rVV10, optB88-vdW and RPBE. Near or below the simulated amounts of O*, DFT's layers rebuild the face or react, so their saturation is unsure, and a real face may go on reacting."}, {"member": "MoO2F2", "note": "None up to 923 K in rev-vdW-DF2, r²SCAN+rVV10, optB88-vdW and RPBE. Near or below the simulated amounts of O*, DFT's layers rebuild the face or react, so their saturation is unsure, and a real face may go on reacting."}, {"member": "MoO2I2", "note": "None up to 923 K in rev-vdW-DF2, r²SCAN+rVV10, optB88-vdW and RPBE. In rev-vdW-DF2 MoO2I2's dose is over 10,000 times its vapour pressure at 50 to 75 °C, so it would probably just condense there. The model doesn't let it, so any growth there may be false. Near or below the simulated amounts of O*, DFT's layers rebuild the face or react, so their saturation is unsure, and a real face may go on reacting."}, {"member": "MoOCl3", "note": "None up to 923 K in r²SCAN+rVV10 and RPBE. How much of it would form wasn't calculated. MoCl3 or MoCl4 or MoOCl2 leaves as fast as its vapour pressure in the model allows at 50 to 150 and 350 to 375 °C in optB88-vdW. That rate is an upper bound, and the pressure can be several powers of ten off, so any etching, onset or end of growth there is unsure. Growth counts as self-limited at 425 to 650 °C in rev-vdW-DF2; 400 to 575 °C in optB88-vdW, though it's unlimited at a lower temperature. Only thresholds tell the two apart, so it may still rise in step with the dose. Up to 400 °C the film is etched as MoO2Cl2 in only some functionals (325 to 350 °C in RPBE), so that may be their error. Up to 400 °C the film is etched as MoCl4 in only some functionals (375 to 400 °C in RPBE), so that may be their error. Near or below the simulated amounts of O*, DFT's layers rebuild the face or react, so their saturation is unsure, and a real face may go on reacting.", "rev-vdW-DF2": 723.0, "optB88-vdW": 723.0}, {"member": "MoOCl4", "note": "None up to 923 K in rev-vdW-DF2, r²SCAN+rVV10, optB88-vdW and RPBE. Near or below the simulated amounts of O*, DFT's layers rebuild the face or react, so their saturation is unsure, and a real face may go on reacting."}, {"member": "MoOF4", "note": "How much of it would form wasn't calculated. Up to 400 °C the film is etched as MoO2F2 in only some functionals (400 °C in RPBE), so that may be their error. Near or below the simulated amounts of O*, DFT's layers rebuild the face or react, so their saturation is unsure, and a real face may go on reacting.", "rev-vdW-DF2": 723.0, "r²SCAN+rVV10": 923.0, "optB88-vdW": 723.0, "RPBE": 523.0}]}, {"quantity": "the lowest temperature at which the precursor by itself goes on depositing its metal, or a carbide, nitride, oxide or phosphide of it, in K", "methods_and_checks": ["Our own mean-field simulations of thermal ALD on one face of the film, every 25 °C from 50 to 650 °C, with rate constants from plane-wave DFT: rev-vdW-DF2's structures and vibrations, and each functional's single points. Doses are 10 Pa of the precursor for 2 s and 100 Pa of each co-reactant for 10 s. optB88-vdW is close kin to rev-vdW-DF2, and RPBE has no dispersion, which can give a molecule a false barrier to landing. The model has only the film's own surface and buries free carbon only where a quantity says so, so it can miss the decomposition that ends a real window. It assumes that by-products never return, so that an uphill cycle can run, that a dose of Si or B limits itself, and that just one layer of a compound film can react in a cycle, and mixes freely. It also assumes that H and a co-reactant's own species don't crowd the precursor's, though in DFT's layers they do. Many windows rest on that, so a note gives rev-vdW-DF2's value with shared crowding where it differs. Each cycle has its own list of steps, whose choice can change a carbon-bearing precursor's growth hundreds of times, and decide whether there is any. A full layer can jam, since a step's products need their whole size in it, which can give a false lack of growth. Growth can be very sensitive to those sizes: making one residue 7% smaller cut one cycle's a hundredfold, and giving fragments that differ only in H their own sizes, in place of one, moved some onsets by over 200 K, in several functionals alike. Growth counts as the film's where it's near its composition, the precursor doesn't go on depositing with its residues, and no one foreign solid stays favoured, with over one atom a nm² of its foreign elements on the face, through all the doses (in unlimited growth, the precursor's) of the last cycle, or of most of the last ones where they swing. One usually is after some dose, so a real film may be impure. Growth doesn't count as self-limited where a longer dose of the precursor, or of a co-reactant with Al or Zn, was found to raise the deposit steeply, to several layers. All four functionals put every checked deposition from a halide, a carbonyl or RuO4 too far uphill, by about half of its enthalpy's mean size, so a lack of growth, or etching, may be false even where they agree. This model missed our pass mark against published processes (70% of each outcome right, and temperatures within 50 K, better than guessing their median and 75% in order). So did an earlier version, whose cases guided its changes. It ran at its own doses, on flat faces, and is fitted to no case, but wasn't built blind to any. Growth counted, self-limited or not, at any temperature that the paper tried, unless one foreign solid stayed favoured. The figures are rev-vdW-DF2's. Its new cases are too few for a pass. Of 6 processes that grew the metal, it grew it in 3, but all of those are just old cases with one more dose. In 6 that grew an oxide or a nitride, it grew no metal, but nothing else either. For 7 precursors, its temperatures of decomposition were a mean 219 K from the published ones (42% of the absolute temperature; +162 K with its sign), or 120 K (23%; +40 K) if their carbon can become graphite, against 85 K for guessing their median. Many of the published ones are only upper bounds, and one is disputed. On the old cases, which are no test of the changes, it grew the metal in 19 of the 24 that did (RPBE in 4, and rev-vdW-DF2 in 2 if every adsorbate crowds every other), and wrongly in 3 of the 11 that didn't. It was off by 78 K (16%; +58 K) in 18 lowest reported temperatures of growth, against 47 K for guessing, and by 267 K (50%; +255 K) in 8 of decomposition, or 126 K (24%; +37 K) with graphite, against 86 K. Temperatures outside 50 to 650 °C count as those ends, and without graphite 9 of the 15 precursors didn't decompose below 650 °C. Most of the processes that grew the metal burn the ligands of Ru, Rh or Ir, and none confirms the model's growth from a chloride, or of a silicide or an aluminide. The model also missed our pass mark on published processes for Co, Cu, Ni, Pt, W and four nitrides, with no silicide or aluminide among them. They were listed beforehand, but the model was then changed after runs on closely related cycles, and a few weren't calculated. In rev-vdW-DF2 it grew the metal in 13 of 15 that did (7 if every adsorbate crowds every other, and 4 in RPBE), though two of those were only a Cu precursor's own decomposition. The count stayed at 13 until more of nitrogen's steps were added, which made it 14, but that came after these results had been seen, so the gain is no test. It grew the metal in just 2 of 12 more that had been set aside as poorer tests. It grew a conducting nitride in 2 of 10 that did, and only from 450 °C. Of 28 that gave an oxide, another nitride or nothing, it wrongly grew the conductor in 11 (4 with that crowding), and nothing in 14. With O₂ or O₃ as the only co-reactant, all 12 processes of Co, Cu, Ni and W really gave oxides, but it gave the metal in 7. It was off by a mean 122 K (23% of the absolute temperature; +89 K with its sign) in 11 lowest reported temperatures of growth, most of all on the nitrides, against 79 K for guessing their median. In 11 temperatures of decomposition, many only bounds and none on Cu or Ni, it was off by 264 K (51%; +264 K), or 135 K (26%; +84 K) with graphite, against 66 K. Those figures count as 650 °C the 2 that didn't grow below that, and the 7 that didn't decompose (1 with graphite)."], "members": [{"member": "Mo((CH3)3CN)2(N(CH3)2)2", "note": "No temperature can be given in rev-vdW-DF2, r²SCAN+rVV10, optB88-vdW and RPBE. The precursor's carbon has no sink in the model's main runs, so any that stays shuts the face, and limits the growth by assumption. A lack of deposition by the precursor alone, or a window's upper end, is therefore no sign that it's stable. In the other limit, if its carbon can also become graphite with no barrier, which may be too easy, the precursor alone first goes on depositing at 550 °C in rev-vdW-DF2. Only bare C atoms and chains become graphite, so any other fragments can jam the face, and delay that by over 100 K. Near or below the simulated amounts of CN*, DFT's layers rebuild the face or react, so their saturation is unsure, and a real face may go on reacting."}, {"member": "Mo((CH3)3CN)2Cl2", "note": "No temperature can be given in rev-vdW-DF2, r²SCAN+rVV10, optB88-vdW and RPBE. The precursor's carbon has no sink in the model's main runs, so any that stays shuts the face, and limits the growth by assumption. A lack of deposition by the precursor alone, or a window's upper end, is therefore no sign that it's stable. In the other limit, if its carbon can also become graphite with no barrier, which may be too easy, the precursor alone first goes on depositing at 625 °C in rev-vdW-DF2. Only bare C atoms and chains become graphite, so any other fragments can jam the face, and delay that by over 100 K."}, {"member": "Mo(C6H6)(CO)3", "note": "The precursor's carbon has no sink in the model's main runs, so any that stays shuts the face, and limits the growth by assumption. A lack of deposition by the precursor alone, or a window's upper end, is therefore no sign that it's stable. In the other limit, if its carbon can also become graphite with no barrier, which may be too easy, the precursor alone first goes on depositing at 225 °C in rev-vdW-DF2. Only bare C atoms and chains become graphite, so any other fragments can jam the face, and delay that by over 100 K.", "rev-vdW-DF2": 648.0, "optB88-vdW": 523.0, "RPBE": 398.0}, {"member": "Mo(C6H6)2", "note": "Perhaps lower in RPBE. The precursor's carbon has no sink in the model's main runs, so any that stays shuts the face, and limits the growth by assumption. A lack of deposition by the precursor alone, or a window's upper end, is therefore no sign that it's stable. In the other limit, if its carbon can also become graphite with no barrier, which may be too easy, the precursor alone first goes on depositing at 150 °C in rev-vdW-DF2. Only bare C atoms and chains become graphite, so any other fragments can jam the face, and delay that by over 100 K."}, {"member": "Mo(CH2CHCH2)4", "note": "No temperature can be given in rev-vdW-DF2, r²SCAN+rVV10, optB88-vdW and RPBE. As the precursor lands, a ligand already lets go of much of its hold on the metal, so its binding includes that, and its first barriers aren't those of the whole molecule. Whether a search finds such a form is partly chance, and can make similar precursors' binding differ by over 2 eV. The precursor's carbon has no sink in the model's main runs, so any that stays shuts the face, and limits the growth by assumption. A lack of deposition by the precursor alone, or a window's upper end, is therefore no sign that it's stable. In the other limit, if its carbon can also become graphite with no barrier, which may be too easy, the precursor alone first goes on depositing at 225 °C in rev-vdW-DF2. Only bare C atoms and chains become graphite, so any other fragments can jam the face, and delay that by over 100 K."}, {"member": "Mo(CH2CHCH2)Cp(CO)2", "note": "No temperature can be given in rev-vdW-DF2, r²SCAN+rVV10, optB88-vdW and RPBE. As the precursor lands, a ligand already lets go of much of its hold on the metal, so its binding includes that, and its first barriers aren't those of the whole molecule. Whether a search finds such a form is partly chance, and can make similar precursors' binding differ by over 2 eV. The precursor's carbon has no sink in the model's main runs, so any that stays shuts the face, and limits the growth by assumption. A lack of deposition by the precursor alone, or a window's upper end, is therefore no sign that it's stable. In the other limit, if its carbon can also become graphite with no barrier, which may be too easy, the precursor alone first goes on depositing at 525 °C in rev-vdW-DF2. Only bare C atoms and chains become graphite, so any other fragments can jam the face, and delay that by over 100 K."}, {"member": "Mo(CH2CHCHCH2)3", "note": "No temperature can be given in rev-vdW-DF2, r²SCAN+rVV10, optB88-vdW and RPBE. As the precursor lands, a ligand already lets go of much of its hold on the metal, so its binding includes that, and its first barriers aren't those of the whole molecule. Whether a search finds such a form is partly chance, and can make similar precursors' binding differ by over 2 eV. The precursor's carbon has no sink in the model's main runs, so any that stays shuts the face, and limits the growth by assumption. A lack of deposition by the precursor alone, or a window's upper end, is therefore no sign that it's stable. In the other limit, if its carbon can also become graphite with no barrier, which may be too easy, the precursor alone first goes on depositing at 125 °C in rev-vdW-DF2. Only bare C atoms and chains become graphite, so any other fragments can jam the face, and delay that by over 100 K."}, {"member": "Mo(CO)6", "note": "Perhaps lower in RPBE. The precursor's carbon has no sink in the model's main runs, so any that stays shuts the face, and limits the growth by assumption. A lack of deposition by the precursor alone, or a window's upper end, is therefore no sign that it's stable. In the other limit, if its carbon can also become graphite with no barrier, which may be too easy, the precursor alone first goes on depositing at 125 °C in rev-vdW-DF2. Only bare C atoms and chains become graphite, so any other fragments can jam the face, and delay that by over 100 K. Near or below the simulated amounts of O*, DFT's layers rebuild the face or react, so their saturation is unsure, and a real face may go on reacting.", "rev-vdW-DF2": 398.0, "r²SCAN+rVV10": 423.0, "optB88-vdW": 398.0}, {"member": "Mo(N(CH3)2)4", "note": "No temperature can be given in rev-vdW-DF2, r²SCAN+rVV10, optB88-vdW and RPBE. The precursor's carbon has no sink in the model's main runs, so any that stays shuts the face, and limits the growth by assumption. A lack of deposition by the precursor alone, or a window's upper end, is therefore no sign that it's stable. In the other limit, if its carbon can also become graphite with no barrier, which may be too easy, the precursor alone first goes on depositing at 525 °C in rev-vdW-DF2. Only bare C atoms and chains become graphite, so any other fragments can jam the face, and delay that by over 100 K. Near or below the simulated amounts of CN*, DFT's layers rebuild the face or react, so their saturation is unsure, and a real face may go on reacting."}, {"member": "Mo(PF3)6", "note": "None up to 923 K in rev-vdW-DF2, r²SCAN+rVV10, optB88-vdW and RPBE."}, {"member": "Mo(PhEt)2", "note": "No temperature can be given in r²SCAN+rVV10 and RPBE. With shared crowding, 873 K. The precursor's carbon has no sink in the model's main runs, so any that stays shuts the face, and limits the growth by assumption. A lack of deposition by the precursor alone, or a window's upper end, is therefore no sign that it's stable. In the other limit, if its carbon can also become graphite with no barrier, which may be too easy, the precursor alone first goes on depositing at 200 °C in rev-vdW-DF2. Only bare C atoms and chains become graphite, so any other fragments can jam the face, and delay that by over 100 K.", "rev-vdW-DF2": 923.0, "optB88-vdW": 898.0}, {"member": "Mo(PhMe)2", "note": "No temperature can be given in rev-vdW-DF2, r²SCAN+rVV10, optB88-vdW and RPBE. The precursor's carbon has no sink in the model's main runs, so any that stays shuts the face, and limits the growth by assumption. A lack of deposition by the precursor alone, or a window's upper end, is therefore no sign that it's stable. In the other limit, if its carbon can also become graphite with no barrier, which may be too easy, the precursor alone first goes on depositing at 100 °C in rev-vdW-DF2. Only bare C atoms and chains become graphite, so any other fragments can jam the face, and delay that by over 100 K."}, {"member": "Mo(acac)3", "note": "No temperature can be given in rev-vdW-DF2, r²SCAN+rVV10, optB88-vdW and RPBE. As the precursor lands, a ligand already lets go of much of its hold on the metal, so its binding includes that, and its first barriers aren't those of the whole molecule. Whether a search finds such a form is partly chance, and can make similar precursors' binding differ by over 2 eV. The precursor's carbon has no sink in the model's main runs, so any that stays shuts the face, and limits the growth by assumption. A lack of deposition by the precursor alone, or a window's upper end, is therefore no sign that it's stable. In the other limit, if its carbon can also become graphite with no barrier, which may be too easy, the precursor alone first goes on depositing at 625 °C in rev-vdW-DF2. Only bare C atoms and chains become graphite, so any other fragments can jam the face, and delay that by over 100 K. Near or below the simulated amounts of O*, DFT's layers rebuild the face or react, so their saturation is unsure, and a real face may go on reacting."}, {"member": "MoBr4", "note": "None up to 923 K in RPBE.", "rev-vdW-DF2": 723.0, "r²SCAN+rVV10": 823.0, "optB88-vdW": 748.0}, {"member": "MoCl4", "note": "None up to 923 K in rev-vdW-DF2, r²SCAN+rVV10, optB88-vdW and RPBE."}, {"member": "MoCl5", "note": "None up to 923 K in rev-vdW-DF2, r²SCAN+rVV10, optB88-vdW and RPBE. MoCl4 leaves as fast as its vapour pressure in the model allows at 50 °C in optB88-vdW. That rate is an upper bound, and the pressure can be several powers of ten off, so any etching, onset or end of growth there is unsure."}, {"member": "MoCp(CO)2(NO)", "note": "No temperature can be given in rev-vdW-DF2, r²SCAN+rVV10, optB88-vdW and RPBE. The precursor's carbon has no sink in the model's main runs, so any that stays shuts the face, and limits the growth by assumption. A lack of deposition by the precursor alone, or a window's upper end, is therefore no sign that it's stable. In the other limit, if its carbon can also become graphite with no barrier, which may be too easy, the precursor alone first goes on depositing at 575 °C in rev-vdW-DF2. Only bare C atoms and chains become graphite, so any other fragments can jam the face, and delay that by over 100 K. Near or below the simulated amounts of O*, DFT's layers rebuild the face or react, so their saturation is unsure, and a real face may go on reacting."}, {"member": "MoCp2Cl2", "note": "No temperature can be given in rev-vdW-DF2, r²SCAN+rVV10, optB88-vdW and RPBE. As the precursor lands, a ligand already lets go of much of its hold on the metal, so its binding includes that, and its first barriers aren't those of the whole molecule. Whether a search finds such a form is partly chance, and can make similar precursors' binding differ by over 2 eV. The precursor's carbon has no sink in the model's main runs, so any that stays shuts the face, and limits the growth by assumption. A lack of deposition by the precursor alone, or a window's upper end, is therefore no sign that it's stable. In the other limit, if its carbon can also become graphite with no barrier, which may be too easy, the precursor alone first goes on depositing at 400 °C in rev-vdW-DF2. Only bare C atoms and chains become graphite, so any other fragments can jam the face, and delay that by over 100 K."}, {"member": "MoF5", "note": "None up to 923 K in rev-vdW-DF2 and RPBE. MoF4 leaves as fast as its vapour pressure in the model allows at 100 °C in rev-vdW-DF2; 175 to 225 °C in r²SCAN+rVV10; 150 to 175 °C in optB88-vdW. That rate is an upper bound, and the pressure can be several powers of ten off, so any etching, onset or end of growth there is unsure.", "r²SCAN+rVV10": 448.0, "optB88-vdW": 423.0}, {"member": "MoF6", "note": "None up to 923 K in rev-vdW-DF2, r²SCAN+rVV10, optB88-vdW and RPBE."}, {"member": "MoH2(EtCp)2", "note": "No temperature can be given in rev-vdW-DF2, r²SCAN+rVV10 and optB88-vdW. As the precursor lands, a ligand already lets go of much of its hold on the metal, so its binding includes that, and its first barriers aren't those of the whole molecule. Whether a search finds such a form is partly chance, and can make similar precursors' binding differ by over 2 eV. The precursor's carbon has no sink in the model's main runs, so any that stays shuts the face, and limits the growth by assumption. A lack of deposition by the precursor alone, or a window's upper end, is therefore no sign that it's stable. In the other limit, if its carbon can also become graphite with no barrier, which may be too easy, the precursor alone first goes on depositing at 200 °C in rev-vdW-DF2. Only bare C atoms and chains become graphite, so any other fragments can jam the face, and delay that by over 100 K.", "RPBE": 398.0}, {"member": "MoH2Cp2", "note": "No temperature can be given in rev-vdW-DF2, r²SCAN+rVV10, optB88-vdW and RPBE. As the precursor lands, a ligand already lets go of much of its hold on the metal, so its binding includes that, and its first barriers aren't those of the whole molecule. Whether a search finds such a form is partly chance, and can make similar precursors' binding differ by over 2 eV. The precursor's carbon has no sink in the model's main runs, so any that stays shuts the face, and limits the growth by assumption. A lack of deposition by the precursor alone, or a window's upper end, is therefore no sign that it's stable. In the other limit, if its carbon can also become graphite with no barrier, which may be too easy, the precursor alone first goes on depositing at 75 °C in rev-vdW-DF2. Only bare C atoms and chains become graphite, so any other fragments can jam the face, and delay that by over 100 K."}, {"member": "MoHCp(CO)3", "note": "No temperature can be given in rev-vdW-DF2, r²SCAN+rVV10 and optB88-vdW. The precursor's carbon has no sink in the model's main runs, so any that stays shuts the face, and limits the growth by assumption. A lack of deposition by the precursor alone, or a window's upper end, is therefore no sign that it's stable. In the other limit, if its carbon can also become graphite with no barrier, which may be too easy, the precursor alone first goes on depositing at 250 °C in rev-vdW-DF2. Only bare C atoms and chains become graphite, so any other fragments can jam the face, and delay that by over 100 K.", "RPBE": 523.0}, {"member": "MoI4", "note": "MoI3 leaves as fast as its vapour pressure in the model allows at 400 to 425 °C in rev-vdW-DF2; 425 to 525 °C in r²SCAN+rVV10; 425 to 450 °C in optB88-vdW. That rate is an upper bound, and the pressure can be several powers of ten off, so any etching, onset or end of growth there is unsure. In rev-vdW-DF2 MoI4's dose is over 10,000 times its vapour pressure at 50 to 75 °C, so it would probably just condense there. The model doesn't let it, so any growth there may be false.", "rev-vdW-DF2": 523.0, "optB88-vdW": 548.0, "RPBE": 448.0}, {"member": "MoO2(acac)2", "note": "No temperature can be given in rev-vdW-DF2, r²SCAN+rVV10, optB88-vdW and RPBE. The precursor's carbon has no sink in the model's main runs, so any that stays shuts the face, and limits the growth by assumption. A lack of deposition by the precursor alone, or a window's upper end, is therefore no sign that it's stable. In the other limit, if its carbon can also become graphite with no barrier, which may be too easy, the precursor alone first goes on depositing at 625 °C in rev-vdW-DF2. Only bare C atoms and chains become graphite, so any other fragments can jam the face, and delay that by over 100 K. Near or below the simulated amounts of O*, DFT's layers rebuild the face or react, so their saturation is unsure, and a real face may go on reacting."}, {"member": "MoO2Br2", "note": "None up to 923 K in rev-vdW-DF2, r²SCAN+rVV10, optB88-vdW and RPBE. Near or below the simulated amounts of O*, DFT's layers rebuild the face or react, so their saturation is unsure, and a real face may go on reacting."}, {"member": "MoO2Cl2", "note": "None up to 923 K in rev-vdW-DF2, r²SCAN+rVV10, optB88-vdW and RPBE. Near or below the simulated amounts of O*, DFT's layers rebuild the face or react, so their saturation is unsure, and a real face may go on reacting."}, {"member": "MoO2F2", "note": "None up to 923 K in rev-vdW-DF2, r²SCAN+rVV10, optB88-vdW and RPBE. Near or below the simulated amounts of O*, DFT's layers rebuild the face or react, so their saturation is unsure, and a real face may go on reacting."}, {"member": "MoO2I2", "note": "None up to 923 K in rev-vdW-DF2, r²SCAN+rVV10, optB88-vdW and RPBE. In rev-vdW-DF2 MoO2I2's dose is over 10,000 times its vapour pressure at 50 to 75 °C, so it would probably just condense there. The model doesn't let it, so any growth there may be false. Near or below the simulated amounts of O*, DFT's layers rebuild the face or react, so their saturation is unsure, and a real face may go on reacting."}, {"member": "MoOCl3", "note": "None up to 923 K in r²SCAN+rVV10, optB88-vdW and RPBE. MoCl3 or MoCl4 or MoOCl2 leaves as fast as its vapour pressure in the model allows at 50 to 150 and 350 to 375 °C in optB88-vdW. That rate is an upper bound, and the pressure can be several powers of ten off, so any etching, onset or end of growth there is unsure. Near or below the simulated amounts of O*, DFT's layers rebuild the face or react, so their saturation is unsure, and a real face may go on reacting.", "rev-vdW-DF2": 648.0}, {"member": "MoOCl4", "note": "None up to 923 K in rev-vdW-DF2, r²SCAN+rVV10, optB88-vdW and RPBE. Near or below the simulated amounts of O*, DFT's layers rebuild the face or react, so their saturation is unsure, and a real face may go on reacting."}, {"member": "MoOF4", "note": "None up to 923 K in rev-vdW-DF2, r²SCAN+rVV10, optB88-vdW and RPBE. Near or below the simulated amounts of O*, DFT's layers rebuild the face or react, so their saturation is unsure, and a real face may go on reacting."}]}, {"quantity": "the lowest temperature at which one dose of the precursor by itself leaves a C atom a nm² in broken ligands, in K", "methods_and_checks": ["Our own mean-field simulations of thermal ALD on one face of the film, every 25 °C from 50 to 650 °C, with rate constants from plane-wave DFT: rev-vdW-DF2's structures and vibrations, and each functional's single points. Doses are 10 Pa of the precursor for 2 s and 100 Pa of each co-reactant for 10 s. optB88-vdW is close kin to rev-vdW-DF2, and RPBE has no dispersion, which can give a molecule a false barrier to landing. The model has only the film's own surface and buries free carbon only where a quantity says so, so it can miss the decomposition that ends a real window. It assumes that by-products never return, so that an uphill cycle can run, that a dose of Si or B limits itself, and that just one layer of a compound film can react in a cycle, and mixes freely. It also assumes that H and a co-reactant's own species don't crowd the precursor's, though in DFT's layers they do. Many windows rest on that, so a note gives rev-vdW-DF2's value with shared crowding where it differs. Each cycle has its own list of steps, whose choice can change a carbon-bearing precursor's growth hundreds of times, and decide whether there is any. A full layer can jam, since a step's products need their whole size in it, which can give a false lack of growth. Growth can be very sensitive to those sizes: making one residue 7% smaller cut one cycle's a hundredfold, and giving fragments that differ only in H their own sizes, in place of one, moved some onsets by over 200 K, in several functionals alike. Growth counts as the film's where it's near its composition, the precursor doesn't go on depositing with its residues, and no one foreign solid stays favoured, with over one atom a nm² of its foreign elements on the face, through all the doses (in unlimited growth, the precursor's) of the last cycle, or of most of the last ones where they swing. One usually is after some dose, so a real film may be impure. Growth doesn't count as self-limited where a longer dose of the precursor, or of a co-reactant with Al or Zn, was found to raise the deposit steeply, to several layers. All four functionals put every checked deposition from a halide, a carbonyl or RuO4 too far uphill, by about half of its enthalpy's mean size, so a lack of growth, or etching, may be false even where they agree. This model missed our pass mark against published processes (70% of each outcome right, and temperatures within 50 K, better than guessing their median and 75% in order). So did an earlier version, whose cases guided its changes. It ran at its own doses, on flat faces, and is fitted to no case, but wasn't built blind to any. Growth counted, self-limited or not, at any temperature that the paper tried, unless one foreign solid stayed favoured. The figures are rev-vdW-DF2's. Its new cases are too few for a pass. Of 6 processes that grew the metal, it grew it in 3, but all of those are just old cases with one more dose. In 6 that grew an oxide or a nitride, it grew no metal, but nothing else either. For 7 precursors, its temperatures of decomposition were a mean 219 K from the published ones (42% of the absolute temperature; +162 K with its sign), or 120 K (23%; +40 K) if their carbon can become graphite, against 85 K for guessing their median. Many of the published ones are only upper bounds, and one is disputed. On the old cases, which are no test of the changes, it grew the metal in 19 of the 24 that did (RPBE in 4, and rev-vdW-DF2 in 2 if every adsorbate crowds every other), and wrongly in 3 of the 11 that didn't. It was off by 78 K (16%; +58 K) in 18 lowest reported temperatures of growth, against 47 K for guessing, and by 267 K (50%; +255 K) in 8 of decomposition, or 126 K (24%; +37 K) with graphite, against 86 K. Temperatures outside 50 to 650 °C count as those ends, and without graphite 9 of the 15 precursors didn't decompose below 650 °C. Most of the processes that grew the metal burn the ligands of Ru, Rh or Ir, and none confirms the model's growth from a chloride, or of a silicide or an aluminide. The model also missed our pass mark on published processes for Co, Cu, Ni, Pt, W and four nitrides, with no silicide or aluminide among them. They were listed beforehand, but the model was then changed after runs on closely related cycles, and a few weren't calculated. In rev-vdW-DF2 it grew the metal in 13 of 15 that did (7 if every adsorbate crowds every other, and 4 in RPBE), though two of those were only a Cu precursor's own decomposition. The count stayed at 13 until more of nitrogen's steps were added, which made it 14, but that came after these results had been seen, so the gain is no test. It grew the metal in just 2 of 12 more that had been set aside as poorer tests. It grew a conducting nitride in 2 of 10 that did, and only from 450 °C. Of 28 that gave an oxide, another nitride or nothing, it wrongly grew the conductor in 11 (4 with that crowding), and nothing in 14. With O₂ or O₃ as the only co-reactant, all 12 processes of Co, Cu, Ni and W really gave oxides, but it gave the metal in 7. It was off by a mean 122 K (23% of the absolute temperature; +89 K with its sign) in 11 lowest reported temperatures of growth, most of all on the nitrides, against 79 K for guessing their median. In 11 temperatures of decomposition, many only bounds and none on Cu or Ni, it was off by 264 K (51%; +264 K), or 135 K (26%; +84 K) with graphite, against 66 K. Those figures count as 650 °C the 2 that didn't grow below that, and the 7 that didn't decompose (1 with graphite)."], "members": [{"member": "Mo((CH3)3CN)2(N(CH3)2)2", "note": "None up to 923 K in RPBE. Perhaps lower in rev-vdW-DF2, r²SCAN+rVV10 and optB88-vdW. The precursor's carbon has no sink in the model's main runs, so any that stays shuts the face, and limits the growth by assumption. A lack of deposition by the precursor alone, or a window's upper end, is therefore no sign that it's stable. In the other limit, if its carbon can also become graphite with no barrier, which may be too easy, the precursor alone first goes on depositing at 550 °C in rev-vdW-DF2. Only bare C atoms and chains become graphite, so any other fragments can jam the face, and delay that by over 100 K. Near or below the simulated amounts of CN*, DFT's layers rebuild the face or react, so their saturation is unsure, and a real face may go on reacting."}, {"member": "Mo((CH3)3CN)2Cl2", "note": "Perhaps lower in rev-vdW-DF2, r²SCAN+rVV10, optB88-vdW and RPBE. The precursor's carbon has no sink in the model's main runs, so any that stays shuts the face, and limits the growth by assumption. A lack of deposition by the precursor alone, or a window's upper end, is therefore no sign that it's stable. In the other limit, if its carbon can also become graphite with no barrier, which may be too easy, the precursor alone first goes on depositing at 625 °C in rev-vdW-DF2. Only bare C atoms and chains become graphite, so any other fragments can jam the face, and delay that by over 100 K."}, {"member": "Mo(C6H6)(CO)3", "note": "The precursor's carbon has no sink in the model's main runs, so any that stays shuts the face, and limits the growth by assumption. A lack of deposition by the precursor alone, or a window's upper end, is therefore no sign that it's stable. In the other limit, if its carbon can also become graphite with no barrier, which may be too easy, the precursor alone first goes on depositing at 225 °C in rev-vdW-DF2. Only bare C atoms and chains become graphite, so any other fragments can jam the face, and delay that by over 100 K.", "rev-vdW-DF2": 473.0, "r²SCAN+rVV10": 498.0, "optB88-vdW": 473.0, "RPBE": 373.0}, {"member": "Mo(C6H6)2", "note": "Perhaps lower in rev-vdW-DF2, r²SCAN+rVV10, optB88-vdW and RPBE. The precursor's carbon has no sink in the model's main runs, so any that stays shuts the face, and limits the growth by assumption. A lack of deposition by the precursor alone, or a window's upper end, is therefore no sign that it's stable. In the other limit, if its carbon can also become graphite with no barrier, which may be too easy, the precursor alone first goes on depositing at 150 °C in rev-vdW-DF2. Only bare C atoms and chains become graphite, so any other fragments can jam the face, and delay that by over 100 K."}, {"member": "Mo(CH2CHCH2)4", "note": "Perhaps lower in rev-vdW-DF2, r²SCAN+rVV10, optB88-vdW and RPBE. As the precursor lands, a ligand already lets go of much of its hold on the metal, so its binding includes that, and its first barriers aren't those of the whole molecule. Whether a search finds such a form is partly chance, and can make similar precursors' binding differ by over 2 eV. The precursor's carbon has no sink in the model's main runs, so any that stays shuts the face, and limits the growth by assumption. A lack of deposition by the precursor alone, or a window's upper end, is therefore no sign that it's stable. In the other limit, if its carbon can also become graphite with no barrier, which may be too easy, the precursor alone first goes on depositing at 225 °C in rev-vdW-DF2. Only bare C atoms and chains become graphite, so any other fragments can jam the face, and delay that by over 100 K."}, {"member": "Mo(CH2CHCH2)Cp(CO)2", "note": "Perhaps lower in rev-vdW-DF2, r²SCAN+rVV10, optB88-vdW and RPBE. As the precursor lands, a ligand already lets go of much of its hold on the metal, so its binding includes that, and its first barriers aren't those of the whole molecule. Whether a search finds such a form is partly chance, and can make similar precursors' binding differ by over 2 eV. The precursor's carbon has no sink in the model's main runs, so any that stays shuts the face, and limits the growth by assumption. A lack of deposition by the precursor alone, or a window's upper end, is therefore no sign that it's stable. In the other limit, if its carbon can also become graphite with no barrier, which may be too easy, the precursor alone first goes on depositing at 525 °C in rev-vdW-DF2. Only bare C atoms and chains become graphite, so any other fragments can jam the face, and delay that by over 100 K."}, {"member": "Mo(CH2CHCHCH2)3", "note": "Perhaps lower in rev-vdW-DF2, r²SCAN+rVV10, optB88-vdW and RPBE. As the precursor lands, a ligand already lets go of much of its hold on the metal, so its binding includes that, and its first barriers aren't those of the whole molecule. Whether a search finds such a form is partly chance, and can make similar precursors' binding differ by over 2 eV. The precursor's carbon has no sink in the model's main runs, so any that stays shuts the face, and limits the growth by assumption. A lack of deposition by the precursor alone, or a window's upper end, is therefore no sign that it's stable. In the other limit, if its carbon can also become graphite with no barrier, which may be too easy, the precursor alone first goes on depositing at 125 °C in rev-vdW-DF2. Only bare C atoms and chains become graphite, so any other fragments can jam the face, and delay that by over 100 K."}, {"member": "Mo(CO)6", "note": "The precursor's carbon has no sink in the model's main runs, so any that stays shuts the face, and limits the growth by assumption. A lack of deposition by the precursor alone, or a window's upper end, is therefore no sign that it's stable. In the other limit, if its carbon can also become graphite with no barrier, which may be too easy, the precursor alone first goes on depositing at 125 °C in rev-vdW-DF2. Only bare C atoms and chains become graphite, so any other fragments can jam the face, and delay that by over 100 K. Near or below the simulated amounts of O*, DFT's layers rebuild the face or react, so their saturation is unsure, and a real face may go on reacting.", "rev-vdW-DF2": 473.0, "r²SCAN+rVV10": 523.0, "optB88-vdW": 448.0, "RPBE": 398.0}, {"member": "Mo(N(CH3)2)4", "note": "Perhaps lower in rev-vdW-DF2, r²SCAN+rVV10, optB88-vdW and RPBE. The precursor's carbon has no sink in the model's main runs, so any that stays shuts the face, and limits the growth by assumption. A lack of deposition by the precursor alone, or a window's upper end, is therefore no sign that it's stable. In the other limit, if its carbon can also become graphite with no barrier, which may be too easy, the precursor alone first goes on depositing at 525 °C in rev-vdW-DF2. Only bare C atoms and chains become graphite, so any other fragments can jam the face, and delay that by over 100 K. Near or below the simulated amounts of CN*, DFT's layers rebuild the face or react, so their saturation is unsure, and a real face may go on reacting."}, {"member": "Mo(PhEt)2", "note": "None up to 923 K in RPBE. Perhaps lower in rev-vdW-DF2, r²SCAN+rVV10 and optB88-vdW. The precursor's carbon has no sink in the model's main runs, so any that stays shuts the face, and limits the growth by assumption. A lack of deposition by the precursor alone, or a window's upper end, is therefore no sign that it's stable. In the other limit, if its carbon can also become graphite with no barrier, which may be too easy, the precursor alone first goes on depositing at 200 °C in rev-vdW-DF2. Only bare C atoms and chains become graphite, so any other fragments can jam the face, and delay that by over 100 K."}, {"member": "Mo(PhMe)2", "note": "None up to 923 K in RPBE. Perhaps lower in rev-vdW-DF2, r²SCAN+rVV10 and optB88-vdW. The precursor's carbon has no sink in the model's main runs, so any that stays shuts the face, and limits the growth by assumption. A lack of deposition by the precursor alone, or a window's upper end, is therefore no sign that it's stable. In the other limit, if its carbon can also become graphite with no barrier, which may be too easy, the precursor alone first goes on depositing at 100 °C in rev-vdW-DF2. Only bare C atoms and chains become graphite, so any other fragments can jam the face, and delay that by over 100 K."}, {"member": "Mo(acac)3", "note": "Perhaps lower in RPBE. With shared crowding, 373 K. As the precursor lands, a ligand already lets go of much of its hold on the metal, so its binding includes that, and its first barriers aren't those of the whole molecule. Whether a search finds such a form is partly chance, and can make similar precursors' binding differ by over 2 eV. The precursor's carbon has no sink in the model's main runs, so any that stays shuts the face, and limits the growth by assumption. A lack of deposition by the precursor alone, or a window's upper end, is therefore no sign that it's stable. In the other limit, if its carbon can also become graphite with no barrier, which may be too easy, the precursor alone first goes on depositing at 625 °C in rev-vdW-DF2. Only bare C atoms and chains become graphite, so any other fragments can jam the face, and delay that by over 100 K. Near or below the simulated amounts of O*, DFT's layers rebuild the face or react, so their saturation is unsure, and a real face may go on reacting.", "r²SCAN+rVV10": 423.0}, {"member": "MoCp(CO)2(NO)", "note": "With shared crowding, 698 K. The precursor's carbon has no sink in the model's main runs, so any that stays shuts the face, and limits the growth by assumption. A lack of deposition by the precursor alone, or a window's upper end, is therefore no sign that it's stable. In the other limit, if its carbon can also become graphite with no barrier, which may be too easy, the precursor alone first goes on depositing at 575 °C in rev-vdW-DF2. Only bare C atoms and chains become graphite, so any other fragments can jam the face, and delay that by over 100 K. Near or below the simulated amounts of O*, DFT's layers rebuild the face or react, so their saturation is unsure, and a real face may go on reacting.", "rev-vdW-DF2": 673.0, "r²SCAN+rVV10": 723.0, "optB88-vdW": 698.0, "RPBE": 648.0}, {"member": "MoCp2Cl2", "note": "Perhaps lower in rev-vdW-DF2, r²SCAN+rVV10, optB88-vdW and RPBE. As the precursor lands, a ligand already lets go of much of its hold on the metal, so its binding includes that, and its first barriers aren't those of the whole molecule. Whether a search finds such a form is partly chance, and can make similar precursors' binding differ by over 2 eV. The precursor's carbon has no sink in the model's main runs, so any that stays shuts the face, and limits the growth by assumption. A lack of deposition by the precursor alone, or a window's upper end, is therefore no sign that it's stable. In the other limit, if its carbon can also become graphite with no barrier, which may be too easy, the precursor alone first goes on depositing at 400 °C in rev-vdW-DF2. Only bare C atoms and chains become graphite, so any other fragments can jam the face, and delay that by over 100 K."}, {"member": "MoH2(EtCp)2", "note": "Perhaps lower in rev-vdW-DF2, r²SCAN+rVV10, optB88-vdW and RPBE. As the precursor lands, a ligand already lets go of much of its hold on the metal, so its binding includes that, and its first barriers aren't those of the whole molecule. Whether a search finds such a form is partly chance, and can make similar precursors' binding differ by over 2 eV. The precursor's carbon has no sink in the model's main runs, so any that stays shuts the face, and limits the growth by assumption. A lack of deposition by the precursor alone, or a window's upper end, is therefore no sign that it's stable. In the other limit, if its carbon can also become graphite with no barrier, which may be too easy, the precursor alone first goes on depositing at 200 °C in rev-vdW-DF2. Only bare C atoms and chains become graphite, so any other fragments can jam the face, and delay that by over 100 K."}, {"member": "MoH2Cp2", "note": "Perhaps lower in rev-vdW-DF2, r²SCAN+rVV10, optB88-vdW and RPBE. As the precursor lands, a ligand already lets go of much of its hold on the metal, so its binding includes that, and its first barriers aren't those of the whole molecule. Whether a search finds such a form is partly chance, and can make similar precursors' binding differ by over 2 eV. The precursor's carbon has no sink in the model's main runs, so any that stays shuts the face, and limits the growth by assumption. A lack of deposition by the precursor alone, or a window's upper end, is therefore no sign that it's stable. In the other limit, if its carbon can also become graphite with no barrier, which may be too easy, the precursor alone first goes on depositing at 75 °C in rev-vdW-DF2. Only bare C atoms and chains become graphite, so any other fragments can jam the face, and delay that by over 100 K."}, {"member": "MoHCp(CO)3", "note": "With shared crowding, 473 K. The precursor's carbon has no sink in the model's main runs, so any that stays shuts the face, and limits the growth by assumption. A lack of deposition by the precursor alone, or a window's upper end, is therefore no sign that it's stable. In the other limit, if its carbon can also become graphite with no barrier, which may be too easy, the precursor alone first goes on depositing at 250 °C in rev-vdW-DF2. Only bare C atoms and chains become graphite, so any other fragments can jam the face, and delay that by over 100 K.", "rev-vdW-DF2": 523.0, "r²SCAN+rVV10": 548.0, "optB88-vdW": 498.0, "RPBE": 448.0}, {"member": "MoO2(acac)2", "note": "Perhaps lower in rev-vdW-DF2, r²SCAN+rVV10, optB88-vdW and RPBE. The precursor's carbon has no sink in the model's main runs, so any that stays shuts the face, and limits the growth by assumption. A lack of deposition by the precursor alone, or a window's upper end, is therefore no sign that it's stable. In the other limit, if its carbon can also become graphite with no barrier, which may be too easy, the precursor alone first goes on depositing at 625 °C in rev-vdW-DF2. Only bare C atoms and chains become graphite, so any other fragments can jam the face, and delay that by over 100 K. Near or below the simulated amounts of O*, DFT's layers rebuild the face or react, so their saturation is unsure, and a real face may go on reacting."}]}, {"quantity": "the lowest temperature at which the precursor by itself goes on depositing if its carbon can also become graphite with no barrier, in K", "methods_and_checks": ["Our own mean-field simulations of thermal ALD on one face of the film, every 25 °C from 50 to 650 °C, with rate constants from plane-wave DFT: rev-vdW-DF2's structures and vibrations, and each functional's single points. Doses are 10 Pa of the precursor for 2 s and 100 Pa of each co-reactant for 10 s. optB88-vdW is close kin to rev-vdW-DF2, and RPBE has no dispersion, which can give a molecule a false barrier to landing. The model has only the film's own surface and buries free carbon only where a quantity says so, so it can miss the decomposition that ends a real window. It assumes that by-products never return, so that an uphill cycle can run, that a dose of Si or B limits itself, and that just one layer of a compound film can react in a cycle, and mixes freely. It also assumes that H and a co-reactant's own species don't crowd the precursor's, though in DFT's layers they do. Many windows rest on that, so a note gives rev-vdW-DF2's value with shared crowding where it differs. Each cycle has its own list of steps, whose choice can change a carbon-bearing precursor's growth hundreds of times, and decide whether there is any. A full layer can jam, since a step's products need their whole size in it, which can give a false lack of growth. Growth can be very sensitive to those sizes: making one residue 7% smaller cut one cycle's a hundredfold, and giving fragments that differ only in H their own sizes, in place of one, moved some onsets by over 200 K, in several functionals alike. Growth counts as the film's where it's near its composition, the precursor doesn't go on depositing with its residues, and no one foreign solid stays favoured, with over one atom a nm² of its foreign elements on the face, through all the doses (in unlimited growth, the precursor's) of the last cycle, or of most of the last ones where they swing. One usually is after some dose, so a real film may be impure. Growth doesn't count as self-limited where a longer dose of the precursor, or of a co-reactant with Al or Zn, was found to raise the deposit steeply, to several layers. All four functionals put every checked deposition from a halide, a carbonyl or RuO4 too far uphill, by about half of its enthalpy's mean size, so a lack of growth, or etching, may be false even where they agree. This model missed our pass mark against published processes (70% of each outcome right, and temperatures within 50 K, better than guessing their median and 75% in order). So did an earlier version, whose cases guided its changes. It ran at its own doses, on flat faces, and is fitted to no case, but wasn't built blind to any. Growth counted, self-limited or not, at any temperature that the paper tried, unless one foreign solid stayed favoured. The figures are rev-vdW-DF2's. Its new cases are too few for a pass. Of 6 processes that grew the metal, it grew it in 3, but all of those are just old cases with one more dose. In 6 that grew an oxide or a nitride, it grew no metal, but nothing else either. For 7 precursors, its temperatures of decomposition were a mean 219 K from the published ones (42% of the absolute temperature; +162 K with its sign), or 120 K (23%; +40 K) if their carbon can become graphite, against 85 K for guessing their median. Many of the published ones are only upper bounds, and one is disputed. On the old cases, which are no test of the changes, it grew the metal in 19 of the 24 that did (RPBE in 4, and rev-vdW-DF2 in 2 if every adsorbate crowds every other), and wrongly in 3 of the 11 that didn't. It was off by 78 K (16%; +58 K) in 18 lowest reported temperatures of growth, against 47 K for guessing, and by 267 K (50%; +255 K) in 8 of decomposition, or 126 K (24%; +37 K) with graphite, against 86 K. Temperatures outside 50 to 650 °C count as those ends, and without graphite 9 of the 15 precursors didn't decompose below 650 °C. Most of the processes that grew the metal burn the ligands of Ru, Rh or Ir, and none confirms the model's growth from a chloride, or of a silicide or an aluminide. The model also missed our pass mark on published processes for Co, Cu, Ni, Pt, W and four nitrides, with no silicide or aluminide among them. They were listed beforehand, but the model was then changed after runs on closely related cycles, and a few weren't calculated. In rev-vdW-DF2 it grew the metal in 13 of 15 that did (7 if every adsorbate crowds every other, and 4 in RPBE), though two of those were only a Cu precursor's own decomposition. The count stayed at 13 until more of nitrogen's steps were added, which made it 14, but that came after these results had been seen, so the gain is no test. It grew the metal in just 2 of 12 more that had been set aside as poorer tests. It grew a conducting nitride in 2 of 10 that did, and only from 450 °C. Of 28 that gave an oxide, another nitride or nothing, it wrongly grew the conductor in 11 (4 with that crowding), and nothing in 14. With O₂ or O₃ as the only co-reactant, all 12 processes of Co, Cu, Ni and W really gave oxides, but it gave the metal in 7. It was off by a mean 122 K (23% of the absolute temperature; +89 K with its sign) in 11 lowest reported temperatures of growth, most of all on the nitrides, against 79 K for guessing their median. In 11 temperatures of decomposition, many only bounds and none on Cu or Ni, it was off by 264 K (51%; +264 K), or 135 K (26%; +84 K) with graphite, against 66 K. Those figures count as 650 °C the 2 that didn't grow below that, and the 7 that didn't decompose (1 with graphite)."], "members": [{"member": "Mo((CH3)3CN)2(N(CH3)2)2", "note": "No temperature can be given in RPBE. The precursor's carbon has no sink in the model's main runs, so any that stays shuts the face, and limits the growth by assumption. A lack of deposition by the precursor alone, or a window's upper end, is therefore no sign that it's stable. In the other limit, if its carbon can also become graphite with no barrier, which may be too easy, the precursor alone first goes on depositing at 550 °C in rev-vdW-DF2. Only bare C atoms and chains become graphite, so any other fragments can jam the face, and delay that by over 100 K. Near or below the simulated amounts of CN*, DFT's layers rebuild the face or react, so their saturation is unsure, and a real face may go on reacting.", "rev-vdW-DF2": 823.0, "r²SCAN+rVV10": 873.0, "optB88-vdW": 823.0}, {"member": "Mo((CH3)3CN)2Cl2", "note": "No temperature can be given in RPBE. With shared crowding, none. The precursor's carbon has no sink in the model's main runs, so any that stays shuts the face, and limits the growth by assumption. A lack of deposition by the precursor alone, or a window's upper end, is therefore no sign that it's stable. In the other limit, if its carbon can also become graphite with no barrier, which may be too easy, the precursor alone first goes on depositing at 625 °C in rev-vdW-DF2. Only bare C atoms and chains become graphite, so any other fragments can jam the face, and delay that by over 100 K.", "rev-vdW-DF2": 898.0, "r²SCAN+rVV10": 873.0, "optB88-vdW": 898.0}, {"member": "Mo(C6H6)(CO)3", "note": "The precursor's carbon has no sink in the model's main runs, so any that stays shuts the face, and limits the growth by assumption. A lack of deposition by the precursor alone, or a window's upper end, is therefore no sign that it's stable. In the other limit, if its carbon can also become graphite with no barrier, which may be too easy, the precursor alone first goes on depositing at 225 °C in rev-vdW-DF2. Only bare C atoms and chains become graphite, so any other fragments can jam the face, and delay that by over 100 K.", "rev-vdW-DF2": 498.0, "r²SCAN+rVV10": 523.0, "optB88-vdW": 498.0, "RPBE": 373.0}, {"member": "Mo(C6H6)2", "note": "Perhaps lower in RPBE. The precursor's carbon has no sink in the model's main runs, so any that stays shuts the face, and limits the growth by assumption. A lack of deposition by the precursor alone, or a window's upper end, is therefore no sign that it's stable. In the other limit, if its carbon can also become graphite with no barrier, which may be too easy, the precursor alone first goes on depositing at 150 °C in rev-vdW-DF2. Only bare C atoms and chains become graphite, so any other fragments can jam the face, and delay that by over 100 K.", "rev-vdW-DF2": 423.0, "r²SCAN+rVV10": 423.0, "optB88-vdW": 423.0}, {"member": "Mo(CH2CHCH2)4", "note": "As the precursor lands, a ligand already lets go of much of its hold on the metal, so its binding includes that, and its first barriers aren't those of the whole molecule. Whether a search finds such a form is partly chance, and can make similar precursors' binding differ by over 2 eV. The precursor's carbon has no sink in the model's main runs, so any that stays shuts the face, and limits the growth by assumption. A lack of deposition by the precursor alone, or a window's upper end, is therefore no sign that it's stable. In the other limit, if its carbon can also become graphite with no barrier, which may be too easy, the precursor alone first goes on depositing at 225 °C in rev-vdW-DF2. Only bare C atoms and chains become graphite, so any other fragments can jam the face, and delay that by over 100 K.", "rev-vdW-DF2": 498.0, "r²SCAN+rVV10": 523.0, "optB88-vdW": 448.0, "RPBE": 448.0}, {"member": "Mo(CH2CHCH2)Cp(CO)2", "note": "With shared crowding, 748 K. As the precursor lands, a ligand already lets go of much of its hold on the metal, so its binding includes that, and its first barriers aren't those of the whole molecule. Whether a search finds such a form is partly chance, and can make similar precursors' binding differ by over 2 eV. The precursor's carbon has no sink in the model's main runs, so any that stays shuts the face, and limits the growth by assumption. A lack of deposition by the precursor alone, or a window's upper end, is therefore no sign that it's stable. In the other limit, if its carbon can also become graphite with no barrier, which may be too easy, the precursor alone first goes on depositing at 525 °C in rev-vdW-DF2. Only bare C atoms and chains become graphite, so any other fragments can jam the face, and delay that by over 100 K.", "rev-vdW-DF2": 798.0, "r²SCAN+rVV10": 873.0, "optB88-vdW": 823.0}, {"member": "Mo(CH2CHCHCH2)3", "note": "As the precursor lands, a ligand already lets go of much of its hold on the metal, so its binding includes that, and its first barriers aren't those of the whole molecule. Whether a search finds such a form is partly chance, and can make similar precursors' binding differ by over 2 eV. The precursor's carbon has no sink in the model's main runs, so any that stays shuts the face, and limits the growth by assumption. A lack of deposition by the precursor alone, or a window's upper end, is therefore no sign that it's stable. In the other limit, if its carbon can also become graphite with no barrier, which may be too easy, the precursor alone first goes on depositing at 125 °C in rev-vdW-DF2. Only bare C atoms and chains become graphite, so any other fragments can jam the face, and delay that by over 100 K.", "rev-vdW-DF2": 398.0, "r²SCAN+rVV10": 423.0}, {"member": "Mo(CO)6", "note": "Perhaps lower in RPBE. The precursor's carbon has no sink in the model's main runs, so any that stays shuts the face, and limits the growth by assumption. A lack of deposition by the precursor alone, or a window's upper end, is therefore no sign that it's stable. In the other limit, if its carbon can also become graphite with no barrier, which may be too easy, the precursor alone first goes on depositing at 125 °C in rev-vdW-DF2. Only bare C atoms and chains become graphite, so any other fragments can jam the face, and delay that by over 100 K. Near or below the simulated amounts of O*, DFT's layers rebuild the face or react, so their saturation is unsure, and a real face may go on reacting.", "rev-vdW-DF2": 398.0, "r²SCAN+rVV10": 423.0, "optB88-vdW": 398.0}, {"member": "Mo(N(CH3)2)4", "note": "No temperature can be given in RPBE. The precursor's carbon has no sink in the model's main runs, so any that stays shuts the face, and limits the growth by assumption. A lack of deposition by the precursor alone, or a window's upper end, is therefore no sign that it's stable. In the other limit, if its carbon can also become graphite with no barrier, which may be too easy, the precursor alone first goes on depositing at 525 °C in rev-vdW-DF2. Only bare C atoms and chains become graphite, so any other fragments can jam the face, and delay that by over 100 K. Near or below the simulated amounts of CN*, DFT's layers rebuild the face or react, so their saturation is unsure, and a real face may go on reacting.", "rev-vdW-DF2": 798.0, "r²SCAN+rVV10": 848.0, "optB88-vdW": 798.0}, {"member": "Mo(PhEt)2", "note": "No temperature can be given in RPBE. The precursor's carbon has no sink in the model's main runs, so any that stays shuts the face, and limits the growth by assumption. A lack of deposition by the precursor alone, or a window's upper end, is therefore no sign that it's stable. In the other limit, if its carbon can also become graphite with no barrier, which may be too easy, the precursor alone first goes on depositing at 200 °C in rev-vdW-DF2. Only bare C atoms and chains become graphite, so any other fragments can jam the face, and delay that by over 100 K.", "rev-vdW-DF2": 473.0, "r²SCAN+rVV10": 523.0, "optB88-vdW": 473.0}, {"member": "Mo(PhMe)2", "note": "No temperature can be given in RPBE. The precursor's carbon has no sink in the model's main runs, so any that stays shuts the face, and limits the growth by assumption. A lack of deposition by the precursor alone, or a window's upper end, is therefore no sign that it's stable. In the other limit, if its carbon can also become graphite with no barrier, which may be too easy, the precursor alone first goes on depositing at 100 °C in rev-vdW-DF2. Only bare C atoms and chains become graphite, so any other fragments can jam the face, and delay that by over 100 K.", "rev-vdW-DF2": 373.0, "r²SCAN+rVV10": 373.0, "optB88-vdW": 373.0}, {"member": "Mo(acac)3", "note": "No temperature can be given in r²SCAN+rVV10 and RPBE. As the precursor lands, a ligand already lets go of much of its hold on the metal, so its binding includes that, and its first barriers aren't those of the whole molecule. Whether a search finds such a form is partly chance, and can make similar precursors' binding differ by over 2 eV. The precursor's carbon has no sink in the model's main runs, so any that stays shuts the face, and limits the growth by assumption. A lack of deposition by the precursor alone, or a window's upper end, is therefore no sign that it's stable. In the other limit, if its carbon can also become graphite with no barrier, which may be too easy, the precursor alone first goes on depositing at 625 °C in rev-vdW-DF2. Only bare C atoms and chains become graphite, so any other fragments can jam the face, and delay that by over 100 K. Near or below the simulated amounts of O*, DFT's layers rebuild the face or react, so their saturation is unsure, and a real face may go on reacting.", "rev-vdW-DF2": 898.0, "optB88-vdW": 898.0}, {"member": "MoCp(CO)2(NO)", "note": "The precursor's carbon has no sink in the model's main runs, so any that stays shuts the face, and limits the growth by assumption. A lack of deposition by the precursor alone, or a window's upper end, is therefore no sign that it's stable. In the other limit, if its carbon can also become graphite with no barrier, which may be too easy, the precursor alone first goes on depositing at 575 °C in rev-vdW-DF2. Only bare C atoms and chains become graphite, so any other fragments can jam the face, and delay that by over 100 K. Near or below the simulated amounts of O*, DFT's layers rebuild the face or react, so their saturation is unsure, and a real face may go on reacting.", "rev-vdW-DF2": 848.0, "r²SCAN+rVV10": 923.0, "optB88-vdW": 823.0, "RPBE": 873.0}, {"member": "MoCp2Cl2", "note": "As the precursor lands, a ligand already lets go of much of its hold on the metal, so its binding includes that, and its first barriers aren't those of the whole molecule. Whether a search finds such a form is partly chance, and can make similar precursors' binding differ by over 2 eV. The precursor's carbon has no sink in the model's main runs, so any that stays shuts the face, and limits the growth by assumption. A lack of deposition by the precursor alone, or a window's upper end, is therefore no sign that it's stable. In the other limit, if its carbon can also become graphite with no barrier, which may be too easy, the precursor alone first goes on depositing at 400 °C in rev-vdW-DF2. Only bare C atoms and chains become graphite, so any other fragments can jam the face, and delay that by over 100 K.", "rev-vdW-DF2": 673.0, "r²SCAN+rVV10": 548.0, "optB88-vdW": 673.0, "RPBE": 698.0}, {"member": "MoH2(EtCp)2", "note": "As the precursor lands, a ligand already lets go of much of its hold on the metal, so its binding includes that, and its first barriers aren't those of the whole molecule. Whether a search finds such a form is partly chance, and can make similar precursors' binding differ by over 2 eV. The precursor's carbon has no sink in the model's main runs, so any that stays shuts the face, and limits the growth by assumption. A lack of deposition by the precursor alone, or a window's upper end, is therefore no sign that it's stable. In the other limit, if its carbon can also become graphite with no barrier, which may be too easy, the precursor alone first goes on depositing at 200 °C in rev-vdW-DF2. Only bare C atoms and chains become graphite, so any other fragments can jam the face, and delay that by over 100 K.", "rev-vdW-DF2": 473.0, "r²SCAN+rVV10": 498.0, "optB88-vdW": 473.0, "RPBE": 423.0}, {"member": "MoH2Cp2", "note": "With shared crowding, 473 K. As the precursor lands, a ligand already lets go of much of its hold on the metal, so its binding includes that, and its first barriers aren't those of the whole molecule. Whether a search finds such a form is partly chance, and can make similar precursors' binding differ by over 2 eV. The precursor's carbon has no sink in the model's main runs, so any that stays shuts the face, and limits the growth by assumption. A lack of deposition by the precursor alone, or a window's upper end, is therefore no sign that it's stable. In the other limit, if its carbon can also become graphite with no barrier, which may be too easy, the precursor alone first goes on depositing at 75 °C in rev-vdW-DF2. Only bare C atoms and chains become graphite, so any other fragments can jam the face, and delay that by over 100 K.", "r²SCAN+rVV10": 373.0, "optB88-vdW": 448.0, "RPBE": 373.0}, {"member": "MoHCp(CO)3", "note": "With shared crowding, 473 K. The precursor's carbon has no sink in the model's main runs, so any that stays shuts the face, and limits the growth by assumption. A lack of deposition by the precursor alone, or a window's upper end, is therefore no sign that it's stable. In the other limit, if its carbon can also become graphite with no barrier, which may be too easy, the precursor alone first goes on depositing at 250 °C in rev-vdW-DF2. Only bare C atoms and chains become graphite, so any other fragments can jam the face, and delay that by over 100 K.", "rev-vdW-DF2": 523.0, "r²SCAN+rVV10": 548.0, "optB88-vdW": 498.0, "RPBE": 423.0}, {"member": "MoO2(acac)2", "note": "No temperature can be given in r²SCAN+rVV10 and RPBE. The precursor's carbon has no sink in the model's main runs, so any that stays shuts the face, and limits the growth by assumption. A lack of deposition by the precursor alone, or a window's upper end, is therefore no sign that it's stable. In the other limit, if its carbon can also become graphite with no barrier, which may be too easy, the precursor alone first goes on depositing at 625 °C in rev-vdW-DF2. Only bare C atoms and chains become graphite, so any other fragments can jam the face, and delay that by over 100 K. Near or below the simulated amounts of O*, DFT's layers rebuild the face or react, so their saturation is unsure, and a real face may go on reacting.", "rev-vdW-DF2": 898.0, "optB88-vdW": 898.0}]}, {"quantity": "the width of the film's window of self-limited growth up to 400 °C, in K (25 for each temperature in it)", "methods_and_checks": ["Our own mean-field simulations of thermal ALD on one face of the film, every 25 °C from 50 to 650 °C, with rate constants from plane-wave DFT: rev-vdW-DF2's structures and vibrations, and each functional's single points. Doses are 10 Pa of the precursor for 2 s and 100 Pa of each co-reactant for 10 s. optB88-vdW is close kin to rev-vdW-DF2, and RPBE has no dispersion, which can give a molecule a false barrier to landing. The model has only the film's own surface and buries free carbon only where a quantity says so, so it can miss the decomposition that ends a real window. It assumes that by-products never return, so that an uphill cycle can run, that a dose of Si or B limits itself, and that just one layer of a compound film can react in a cycle, and mixes freely. It also assumes that H and a co-reactant's own species don't crowd the precursor's, though in DFT's layers they do. Many windows rest on that, so a note gives rev-vdW-DF2's value with shared crowding where it differs. Each cycle has its own list of steps, whose choice can change a carbon-bearing precursor's growth hundreds of times, and decide whether there is any. A full layer can jam, since a step's products need their whole size in it, which can give a false lack of growth. Growth can be very sensitive to those sizes: making one residue 7% smaller cut one cycle's a hundredfold, and giving fragments that differ only in H their own sizes, in place of one, moved some onsets by over 200 K, in several functionals alike. Growth counts as the film's where it's near its composition, the precursor doesn't go on depositing with its residues, and no one foreign solid stays favoured, with over one atom a nm² of its foreign elements on the face, through all the doses (in unlimited growth, the precursor's) of the last cycle, or of most of the last ones where they swing. One usually is after some dose, so a real film may be impure. Growth doesn't count as self-limited where a longer dose of the precursor, or of a co-reactant with Al or Zn, was found to raise the deposit steeply, to several layers. All four functionals put every checked deposition from a halide, a carbonyl or RuO4 too far uphill, by about half of its enthalpy's mean size, so a lack of growth, or etching, may be false even where they agree. This model missed our pass mark against published processes (70% of each outcome right, and temperatures within 50 K, better than guessing their median and 75% in order). So did an earlier version, whose cases guided its changes. It ran at its own doses, on flat faces, and is fitted to no case, but wasn't built blind to any. Growth counted, self-limited or not, at any temperature that the paper tried, unless one foreign solid stayed favoured. The figures are rev-vdW-DF2's. Its new cases are too few for a pass. Of 6 processes that grew the metal, it grew it in 3, but all of those are just old cases with one more dose. In 6 that grew an oxide or a nitride, it grew no metal, but nothing else either. For 7 precursors, its temperatures of decomposition were a mean 219 K from the published ones (42% of the absolute temperature; +162 K with its sign), or 120 K (23%; +40 K) if their carbon can become graphite, against 85 K for guessing their median. Many of the published ones are only upper bounds, and one is disputed. On the old cases, which are no test of the changes, it grew the metal in 19 of the 24 that did (RPBE in 4, and rev-vdW-DF2 in 2 if every adsorbate crowds every other), and wrongly in 3 of the 11 that didn't. It was off by 78 K (16%; +58 K) in 18 lowest reported temperatures of growth, against 47 K for guessing, and by 267 K (50%; +255 K) in 8 of decomposition, or 126 K (24%; +37 K) with graphite, against 86 K. Temperatures outside 50 to 650 °C count as those ends, and without graphite 9 of the 15 precursors didn't decompose below 650 °C. Most of the processes that grew the metal burn the ligands of Ru, Rh or Ir, and none confirms the model's growth from a chloride, or of a silicide or an aluminide. The model also missed our pass mark on published processes for Co, Cu, Ni, Pt, W and four nitrides, with no silicide or aluminide among them. They were listed beforehand, but the model was then changed after runs on closely related cycles, and a few weren't calculated. In rev-vdW-DF2 it grew the metal in 13 of 15 that did (7 if every adsorbate crowds every other, and 4 in RPBE), though two of those were only a Cu precursor's own decomposition. The count stayed at 13 until more of nitrogen's steps were added, which made it 14, but that came after these results had been seen, so the gain is no test. It grew the metal in just 2 of 12 more that had been set aside as poorer tests. It grew a conducting nitride in 2 of 10 that did, and only from 450 °C. Of 28 that gave an oxide, another nitride or nothing, it wrongly grew the conductor in 11 (4 with that crowding), and nothing in 14. With O₂ or O₃ as the only co-reactant, all 12 processes of Co, Cu, Ni and W really gave oxides, but it gave the metal in 7. It was off by a mean 122 K (23% of the absolute temperature; +89 K with its sign) in 11 lowest reported temperatures of growth, most of all on the nitrides, against 79 K for guessing their median. In 11 temperatures of decomposition, many only bounds and none on Cu or Ni, it was off by 264 K (51%; +264 K), or 135 K (26%; +84 K) with graphite, against 66 K. Those figures count as 650 °C the 2 that didn't grow below that, and the 7 that didn't decompose (1 with graphite)."], "members": [{"member": "Mo((CH3)3CN)2(N(CH3)2)2", "note": "The precursor's carbon has no sink in the model's main runs, so any that stays shuts the face, and limits the growth by assumption. A lack of deposition by the precursor alone, or a window's upper end, is therefore no sign that it's stable. In the other limit, if its carbon can also become graphite with no barrier, which may be too easy, the precursor alone first goes on depositing at 550 °C in rev-vdW-DF2. Only bare C atoms and chains become graphite, so any other fragments can jam the face, and delay that by over 100 K. Near or below the simulated amounts of CN*, DFT's layers rebuild the face or react, so their saturation is unsure, and a real face may go on reacting.", "rev-vdW-DF2": 0.0, "r²SCAN+rVV10": 0.0, "optB88-vdW": 0.0, "RPBE": 0.0}, {"member": "Mo((CH3)3CN)2Cl2", "note": "The precursor's carbon has no sink in the model's main runs, so any that stays shuts the face, and limits the growth by assumption. A lack of deposition by the precursor alone, or a window's upper end, is therefore no sign that it's stable. In the other limit, if its carbon can also become graphite with no barrier, which may be too easy, the precursor alone first goes on depositing at 625 °C in rev-vdW-DF2. Only bare C atoms and chains become graphite, so any other fragments can jam the face, and delay that by over 100 K.", "rev-vdW-DF2": 0.0, "r²SCAN+rVV10": 0.0, "optB88-vdW": 0.0, "RPBE": 0.0}, {"member": "Mo(C6H6)(CO)3", "note": "The precursor's carbon has no sink in the model's main runs, so any that stays shuts the face, and limits the growth by assumption. A lack of deposition by the precursor alone, or a window's upper end, is therefore no sign that it's stable. In the other limit, if its carbon can also become graphite with no barrier, which may be too easy, the precursor alone first goes on depositing at 225 °C in rev-vdW-DF2. Only bare C atoms and chains become graphite, so any other fragments can jam the face, and delay that by over 100 K. Growth counts as self-limited at 650 °C in optB88-vdW; 175 to 650 °C in RPBE, though it's unlimited at a lower temperature. Only thresholds tell the two apart, so it may still rise in step with the dose.", "rev-vdW-DF2": 0.0, "r²SCAN+rVV10": 0.0, "optB88-vdW": 0.0, "RPBE": 0.0}, {"member": "Mo(C6H6)2", "note": "The precursor's carbon has no sink in the model's main runs, so any that stays shuts the face, and limits the growth by assumption. A lack of deposition by the precursor alone, or a window's upper end, is therefore no sign that it's stable. In the other limit, if its carbon can also become graphite with no barrier, which may be too easy, the precursor alone first goes on depositing at 150 °C in rev-vdW-DF2. Only bare C atoms and chains become graphite, so any other fragments can jam the face, and delay that by over 100 K. Growth counts as self-limited at 350 to 650 °C in optB88-vdW; 125 to 200, 350 to 475 and 550 to 650 °C in RPBE, though it's unlimited at a lower temperature. Only thresholds tell the two apart, so it may still rise in step with the dose. Near or below the simulated amounts of CN*, DFT's layers rebuild the face or react, so their saturation is unsure, and a real face may go on reacting.", "rev-vdW-DF2": 0.0, "r²SCAN+rVV10": 0.0, "optB88-vdW": 0.0, "RPBE": 0.0}, {"member": "Mo(CH2CHCH2)4", "note": "As the precursor lands, a ligand already lets go of much of its hold on the metal, so its binding includes that, and its first barriers aren't those of the whole molecule. Whether a search finds such a form is partly chance, and can make similar precursors' binding differ by over 2 eV. The precursor's carbon has no sink in the model's main runs, so any that stays shuts the face, and limits the growth by assumption. A lack of deposition by the precursor alone, or a window's upper end, is therefore no sign that it's stable. In the other limit, if its carbon can also become graphite with no barrier, which may be too easy, the precursor alone first goes on depositing at 225 °C in rev-vdW-DF2. Only bare C atoms and chains become graphite, so any other fragments can jam the face, and delay that by over 100 K.", "rev-vdW-DF2": 0.0, "r²SCAN+rVV10": 0.0, "optB88-vdW": 0.0, "RPBE": 0.0}, {"member": "Mo(CH2CHCH2)Cp(CO)2", "note": "As the precursor lands, a ligand already lets go of much of its hold on the metal, so its binding includes that, and its first barriers aren't those of the whole molecule. Whether a search finds such a form is partly chance, and can make similar precursors' binding differ by over 2 eV. The precursor's carbon has no sink in the model's main runs, so any that stays shuts the face, and limits the growth by assumption. A lack of deposition by the precursor alone, or a window's upper end, is therefore no sign that it's stable. In the other limit, if its carbon can also become graphite with no barrier, which may be too easy, the precursor alone first goes on depositing at 525 °C in rev-vdW-DF2. Only bare C atoms and chains become graphite, so any other fragments can jam the face, and delay that by over 100 K.", "rev-vdW-DF2": 0.0, "r²SCAN+rVV10": 0.0, "optB88-vdW": 0.0, "RPBE": 0.0}, {"member": "Mo(CH2CHCHCH2)3", "note": "As the precursor lands, a ligand already lets go of much of its hold on the metal, so its binding includes that, and its first barriers aren't those of the whole molecule. Whether a search finds such a form is partly chance, and can make similar precursors' binding differ by over 2 eV. The precursor's carbon has no sink in the model's main runs, so any that stays shuts the face, and limits the growth by assumption. A lack of deposition by the precursor alone, or a window's upper end, is therefore no sign that it's stable. In the other limit, if its carbon can also become graphite with no barrier, which may be too easy, the precursor alone first goes on depositing at 125 °C in rev-vdW-DF2. Only bare C atoms and chains become graphite, so any other fragments can jam the face, and delay that by over 100 K.", "rev-vdW-DF2": 0.0, "r²SCAN+rVV10": 0.0, "optB88-vdW": 0.0, "RPBE": 0.0}, {"member": "Mo(CO)6", "note": "The precursor's carbon has no sink in the model's main runs, so any that stays shuts the face, and limits the growth by assumption. A lack of deposition by the precursor alone, or a window's upper end, is therefore no sign that it's stable. In the other limit, if its carbon can also become graphite with no barrier, which may be too easy, the precursor alone first goes on depositing at 125 °C in rev-vdW-DF2. Only bare C atoms and chains become graphite, so any other fragments can jam the face, and delay that by over 100 K. Near or below the simulated amounts of O*, DFT's layers rebuild the face or react, so their saturation is unsure, and a real face may go on reacting.", "rev-vdW-DF2": 0.0, "r²SCAN+rVV10": 0.0, "optB88-vdW": 0.0, "RPBE": 0.0}, {"member": "Mo(N(CH3)2)4", "note": "The precursor's carbon has no sink in the model's main runs, so any that stays shuts the face, and limits the growth by assumption. A lack of deposition by the precursor alone, or a window's upper end, is therefore no sign that it's stable. In the other limit, if its carbon can also become graphite with no barrier, which may be too easy, the precursor alone first goes on depositing at 525 °C in rev-vdW-DF2. Only bare C atoms and chains become graphite, so any other fragments can jam the face, and delay that by over 100 K. Near or below the simulated amounts of CN*, DFT's layers rebuild the face or react, so their saturation is unsure, and a real face may go on reacting.", "rev-vdW-DF2": 0.0, "r²SCAN+rVV10": 0.0, "optB88-vdW": 0.0, "RPBE": 0.0}, {"member": "Mo(PF3)6", "rev-vdW-DF2": 0.0, "r²SCAN+rVV10": 0.0, "optB88-vdW": 0.0, "RPBE": 0.0}, {"member": "Mo(PhEt)2", "note": "The precursor's carbon has no sink in the model's main runs, so any that stays shuts the face, and limits the growth by assumption. A lack of deposition by the precursor alone, or a window's upper end, is therefore no sign that it's stable. In the other limit, if its carbon can also become graphite with no barrier, which may be too easy, the precursor alone first goes on depositing at 200 °C in rev-vdW-DF2. Only bare C atoms and chains become graphite, so any other fragments can jam the face, and delay that by over 100 K. Near or below the simulated amounts of CN*, DFT's layers rebuild the face or react, so their saturation is unsure, and a real face may go on reacting.", "rev-vdW-DF2": 0.0, "r²SCAN+rVV10": 0.0, "optB88-vdW": 0.0, "RPBE": 0.0}, {"member": "Mo(PhMe)2", "note": "The precursor's carbon has no sink in the model's main runs, so any that stays shuts the face, and limits the growth by assumption. A lack of deposition by the precursor alone, or a window's upper end, is therefore no sign that it's stable. In the other limit, if its carbon can also become graphite with no barrier, which may be too easy, the precursor alone first goes on depositing at 100 °C in rev-vdW-DF2. Only bare C atoms and chains become graphite, so any other fragments can jam the face, and delay that by over 100 K. Near or below the simulated amounts of CN*, DFT's layers rebuild the face or react, so their saturation is unsure, and a real face may go on reacting.", "rev-vdW-DF2": 0.0, "r²SCAN+rVV10": 0.0, "optB88-vdW": 0.0, "RPBE": 0.0}, {"member": "Mo(acac)3", "note": "As the precursor lands, a ligand already lets go of much of its hold on the metal, so its binding includes that, and its first barriers aren't those of the whole molecule. Whether a search finds such a form is partly chance, and can make similar precursors' binding differ by over 2 eV. The precursor's carbon has no sink in the model's main runs, so any that stays shuts the face, and limits the growth by assumption. A lack of deposition by the precursor alone, or a window's upper end, is therefore no sign that it's stable. In the other limit, if its carbon can also become graphite with no barrier, which may be too easy, the precursor alone first goes on depositing at 625 °C in rev-vdW-DF2. Only bare C atoms and chains become graphite, so any other fragments can jam the face, and delay that by over 100 K. Near or below the simulated amounts of O*, DFT's layers rebuild the face or react, so their saturation is unsure, and a real face may go on reacting.", "rev-vdW-DF2": 0.0, "r²SCAN+rVV10": 0.0, "optB88-vdW": 0.0, "RPBE": 0.0}, {"member": "MoBr4", "note": "Up to 400 °C the film is etched as MoBr3 in only some functionals (375 to 400 °C in RPBE), so that may be their error. At 375 °C that gas's vapour pressure is about 1e-4 Pa in rev-vdW-DF2, 1e-6 Pa in r²SCAN+rVV10, 1e-5 Pa in optB88-vdW and 1e7 Pa in RPBE.", "rev-vdW-DF2": 0.0, "r²SCAN+rVV10": 0.0, "optB88-vdW": 0.0, "RPBE": 0.0}, {"member": "MoCl4", "note": "MoCl3 leaves as fast as its vapour pressure in the model allows at 350 to 400 °C in r²SCAN+rVV10; 375 °C in optB88-vdW. That rate is an upper bound, and the pressure can be several powers of ten off, so any etching, onset or end of growth there is unsure. Up to 400 °C the film is etched as MoCl3 in only some functionals (400 °C in RPBE), so that may be their error. At 400 °C that gas's vapour pressure is about 1e-3 Pa in rev-vdW-DF2, 1e-4 Pa in r²SCAN+rVV10, 1e-4 Pa in optB88-vdW and 1e8 Pa in RPBE.", "rev-vdW-DF2": 0.0, "r²SCAN+rVV10": 0.0, "optB88-vdW": 0.0, "RPBE": 25.0}, {"member": "MoCl5", "note": "MoCl4 leaves as fast as its vapour pressure in the model allows at 50 °C in optB88-vdW. That rate is an upper bound, and the pressure can be several powers of ten off, so any etching, onset or end of growth there is unsure.", "rev-vdW-DF2": 0.0, "r²SCAN+rVV10": 0.0, "optB88-vdW": 0.0, "RPBE": 25.0}, {"member": "MoCp(CO)2(NO)", "note": "The precursor's carbon has no sink in the model's main runs, so any that stays shuts the face, and limits the growth by assumption. A lack of deposition by the precursor alone, or a window's upper end, is therefore no sign that it's stable. In the other limit, if its carbon can also become graphite with no barrier, which may be too easy, the precursor alone first goes on depositing at 575 °C in rev-vdW-DF2. Only bare C atoms and chains become graphite, so any other fragments can jam the face, and delay that by over 100 K. Near or below the simulated amounts of O*, DFT's layers rebuild the face or react, so their saturation is unsure, and a real face may go on reacting.", "rev-vdW-DF2": 0.0, "r²SCAN+rVV10": 0.0, "optB88-vdW": 0.0, "RPBE": 0.0}, {"member": "MoCp2Cl2", "note": "As the precursor lands, a ligand already lets go of much of its hold on the metal, so its binding includes that, and its first barriers aren't those of the whole molecule. Whether a search finds such a form is partly chance, and can make similar precursors' binding differ by over 2 eV. The precursor's carbon has no sink in the model's main runs, so any that stays shuts the face, and limits the growth by assumption. A lack of deposition by the precursor alone, or a window's upper end, is therefore no sign that it's stable. In the other limit, if its carbon can also become graphite with no barrier, which may be too easy, the precursor alone first goes on depositing at 400 °C in rev-vdW-DF2. Only bare C atoms and chains become graphite, so any other fragments can jam the face, and delay that by over 100 K.", "rev-vdW-DF2": 0.0, "r²SCAN+rVV10": 0.0, "optB88-vdW": 0.0, "RPBE": 0.0}, {"member": "MoF5", "note": "With shared crowding, 150 K. MoF4 leaves as fast as its vapour pressure in the model allows at 100 °C in rev-vdW-DF2; 175 to 225 °C in r²SCAN+rVV10; 150 to 175 °C in optB88-vdW. That rate is an upper bound, and the pressure can be several powers of ten off, so any etching, onset or end of growth there is unsure. Growth counts as self-limited at 300 to 650 °C in r²SCAN+rVV10; 275 to 650 °C in optB88-vdW, though it's unlimited at a lower temperature. Only thresholds tell the two apart, so it may still rise in step with the dose. ", "rev-vdW-DF2": 0.0, "r²SCAN+rVV10": 0.0, "optB88-vdW": 0.0, "RPBE": 175.0}, {"member": "MoF6", "note": "With shared crowding, 150 K.", "rev-vdW-DF2": 0.0, "r²SCAN+rVV10": 0.0, "optB88-vdW": 0.0, "RPBE": 200.0}, {"member": "MoH2(EtCp)2", "note": "As the precursor lands, a ligand already lets go of much of its hold on the metal, so its binding includes that, and its first barriers aren't those of the whole molecule. Whether a search finds such a form is partly chance, and can make similar precursors' binding differ by over 2 eV. The precursor's carbon has no sink in the model's main runs, so any that stays shuts the face, and limits the growth by assumption. A lack of deposition by the precursor alone, or a window's upper end, is therefore no sign that it's stable. In the other limit, if its carbon can also become graphite with no barrier, which may be too easy, the precursor alone first goes on depositing at 200 °C in rev-vdW-DF2. Only bare C atoms and chains become graphite, so any other fragments can jam the face, and delay that by over 100 K. Growth counts as self-limited at 150 to 250 and 375 to 650 °C in RPBE, though it's unlimited at a lower temperature. Only thresholds tell the two apart, so it may still rise in step with the dose. ", "rev-vdW-DF2": 0.0, "r²SCAN+rVV10": 0.0, "optB88-vdW": 0.0, "RPBE": 0.0}, {"member": "MoH2Cp2", "note": "As the precursor lands, a ligand already lets go of much of its hold on the metal, so its binding includes that, and its first barriers aren't those of the whole molecule. Whether a search finds such a form is partly chance, and can make similar precursors' binding differ by over 2 eV. The precursor's carbon has no sink in the model's main runs, so any that stays shuts the face, and limits the growth by assumption. A lack of deposition by the precursor alone, or a window's upper end, is therefore no sign that it's stable. In the other limit, if its carbon can also become graphite with no barrier, which may be too easy, the precursor alone first goes on depositing at 75 °C in rev-vdW-DF2. Only bare C atoms and chains become graphite, so any other fragments can jam the face, and delay that by over 100 K.", "rev-vdW-DF2": 0.0, "r²SCAN+rVV10": 0.0, "optB88-vdW": 0.0, "RPBE": 0.0}, {"member": "MoHCp(CO)3", "note": "The precursor's carbon has no sink in the model's main runs, so any that stays shuts the face, and limits the growth by assumption. A lack of deposition by the precursor alone, or a window's upper end, is therefore no sign that it's stable. In the other limit, if its carbon can also become graphite with no barrier, which may be too easy, the precursor alone first goes on depositing at 250 °C in rev-vdW-DF2. Only bare C atoms and chains become graphite, so any other fragments can jam the face, and delay that by over 100 K.", "rev-vdW-DF2": 0.0, "r²SCAN+rVV10": 0.0, "optB88-vdW": 0.0, "RPBE": 0.0}, {"member": "MoI4", "note": "MoI3 leaves as fast as its vapour pressure in the model allows at 400 to 425 °C in rev-vdW-DF2; 425 to 525 °C in r²SCAN+rVV10; 425 to 450 °C in optB88-vdW. That rate is an upper bound, and the pressure can be several powers of ten off, so any etching, onset or end of growth there is unsure. In rev-vdW-DF2 MoI4's dose is over 10,000 times its vapour pressure at 50 to 75 °C, so it would probably just condense there. The model doesn't let it, so any growth there may be false.", "rev-vdW-DF2": 0.0, "r²SCAN+rVV10": 0.0, "optB88-vdW": 0.0, "RPBE": 0.0}, {"member": "MoO2(acac)2", "note": "The precursor's carbon has no sink in the model's main runs, so any that stays shuts the face, and limits the growth by assumption. A lack of deposition by the precursor alone, or a window's upper end, is therefore no sign that it's stable. In the other limit, if its carbon can also become graphite with no barrier, which may be too easy, the precursor alone first goes on depositing at 625 °C in rev-vdW-DF2. Only bare C atoms and chains become graphite, so any other fragments can jam the face, and delay that by over 100 K. Near or below the simulated amounts of O*, DFT's layers rebuild the face or react, so their saturation is unsure, and a real face may go on reacting.", "rev-vdW-DF2": 0.0, "r²SCAN+rVV10": 0.0, "optB88-vdW": 0.0, "RPBE": 0.0}, {"member": "MoO2Br2", "note": "Near or below the simulated amounts of O*, DFT's layers rebuild the face or react, so their saturation is unsure, and a real face may go on reacting.", "rev-vdW-DF2": 0.0, "r²SCAN+rVV10": 0.0, "optB88-vdW": 0.0, "RPBE": 0.0}, {"member": "MoO2Cl2", "note": "Near or below the simulated amounts of O*, DFT's layers rebuild the face or react, so their saturation is unsure, and a real face may go on reacting.", "rev-vdW-DF2": 0.0, "r²SCAN+rVV10": 0.0, "optB88-vdW": 0.0, "RPBE": 0.0}, {"member": "MoO2F2", "note": "Near or below the simulated amounts of O*, DFT's layers rebuild the face or react, so their saturation is unsure, and a real face may go on reacting.", "rev-vdW-DF2": 0.0, "r²SCAN+rVV10": 0.0, "optB88-vdW": 0.0, "RPBE": 0.0}, {"member": "MoO2I2", "note": "In rev-vdW-DF2 MoO2I2's dose is over 10,000 times its vapour pressure at 50 to 75 °C, so it would probably just condense there. The model doesn't let it, so any growth there may be false. Near or below the simulated amounts of O*, DFT's layers rebuild the face or react, so their saturation is unsure, and a real face may go on reacting.", "rev-vdW-DF2": 0.0, "r²SCAN+rVV10": 0.0, "optB88-vdW": 0.0, "RPBE": 0.0}, {"member": "MoOCl3", "note": "MoCl3 or MoCl4 or MoOCl2 leaves as fast as its vapour pressure in the model allows at 50 to 150 and 350 to 375 °C in optB88-vdW. That rate is an upper bound, and the pressure can be several powers of ten off, so any etching, onset or end of growth there is unsure. Growth counts as self-limited at 425 to 650 °C in rev-vdW-DF2; 400 to 575 °C in optB88-vdW, though it's unlimited at a lower temperature. Only thresholds tell the two apart, so it may still rise in step with the dose. Up to 400 °C the film is etched as MoO2Cl2 in only some functionals (325 to 350 °C in RPBE), so that may be their error. Up to 400 °C the film is etched as MoCl4 in only some functionals (375 to 400 °C in RPBE), so that may be their error. Near or below the simulated amounts of O*, DFT's layers rebuild the face or react, so their saturation is unsure, and a real face may go on reacting.", "rev-vdW-DF2": 0.0, "r²SCAN+rVV10": 0.0, "optB88-vdW": 0.0, "RPBE": 0.0}, {"member": "MoOCl4", "note": "Near or below the simulated amounts of O*, DFT's layers rebuild the face or react, so their saturation is unsure, and a real face may go on reacting.", "rev-vdW-DF2": 0.0, "r²SCAN+rVV10": 0.0, "optB88-vdW": 0.0, "RPBE": 0.0}, {"member": "MoOF4", "note": "With shared crowding, 100 K. Up to 400 °C the film is etched as MoO2F2 in only some functionals (400 °C in RPBE), so that may be their error. Near or below the simulated amounts of O*, DFT's layers rebuild the face or react, so their saturation is unsure, and a real face may go on reacting.", "rev-vdW-DF2": 0.0, "r²SCAN+rVV10": 0.0, "optB88-vdW": 0.0, "RPBE": 125.0}], "agreement": {"margin": 25.0, "all methods but RPBE": {"on_each_member's_sign": {"agree": 0, "disagree": 0, "too_close_to_tell": 32}, "on_each_pair's_order": {"agree": 0, "disagree": 0, "too_close_to_tell": 496}}, "all methods": {"on_each_member's_sign": {"agree": 0, "disagree": 0, "too_close_to_tell": 32}, "on_each_pair's_order": {"agree": 0, "disagree": 0, "too_close_to_tell": 496}}, "r²SCAN+rVV10 against rev-vdW-DF2": {"on_each_member's_sign": {"agree": 0, "disagree": 0, "too_close_to_tell": 32}, "on_each_pair's_order": {"agree": 0, "disagree": 0, "too_close_to_tell": 496}, "mean_difference": 0.0, "mean_absolute_difference_as_percent_of_the_mean_size": null, "mean_absolute_difference_in_changes_between_members_as_percent_of_their_mean_size": null}, "optB88-vdW against rev-vdW-DF2": {"on_each_member's_sign": {"agree": 0, "disagree": 0, "too_close_to_tell": 32}, "on_each_pair's_order": {"agree": 0, "disagree": 0, "too_close_to_tell": 496}, "mean_difference": 0.0, "mean_absolute_difference_as_percent_of_the_mean_size": null, "mean_absolute_difference_in_changes_between_members_as_percent_of_their_mean_size": null}, "RPBE against rev-vdW-DF2": {"on_each_member's_sign": {"agree": 0, "disagree": 0, "too_close_to_tell": 32}, "on_each_pair's_order": {"agree": 0, "disagree": 0, "too_close_to_tell": 496}, "mean_difference": 17.2, "mean_absolute_difference_as_percent_of_the_mean_size": null, "mean_absolute_difference_in_changes_between_members_as_percent_of_their_mean_size": null}}}]}